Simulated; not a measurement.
{"series": "Thermal ALD on Ru(0001) with H2", "what_changes": "the metal's precursor", "about": "These values are gathered from the members' own records, and the series may have further members that aren't given here. A pair of members is compared in the methods that have both. The methods disagree on it if two put it in opposite orders, each by more than any stated margin, and it's otherwise too close to tell if one is within that margin. Signs are counted likewise. A percentage is null where the mean size is within the margin. Agreement between methods doesn't show that they're right.", "quantities": [{"quantity": "the lowest temperature at which the film grows, limited or not, in K", "methods_and_checks": ["Our own mean-field simulations of thermal ALD on one face of the film, every 25 °C from 50 to 650 °C, with rate constants from plane-wave DFT: rev-vdW-DF2's structures and vibrations, and each functional's single points. Doses are 10 Pa of the precursor for 2 s and 100 Pa of each co-reactant for 10 s. optB88-vdW is close kin to rev-vdW-DF2, and RPBE has no dispersion, which can give a molecule a false barrier to landing. The model has only the film's own surface and buries free carbon only where a quantity says so, so it can miss the decomposition that ends a real window. It assumes that by-products never return, so that an uphill cycle can run, that a dose of Si or B limits itself, and that just one layer of a compound film can react in a cycle, and mixes freely. It also assumes that H and a co-reactant's own species don't crowd the precursor's, though in DFT's layers they do. Many windows rest on that, so a note gives rev-vdW-DF2's value with shared crowding where it differs. Each cycle has its own list of steps, whose choice can change a carbon-bearing precursor's growth hundreds of times, and decide whether there is any. A full layer can jam, since a step's products need their whole size in it, which can give a false lack of growth. Growth counts as the film's where it's near its composition, the precursor doesn't go on depositing with its residues, and no one foreign solid stays favoured, with over one atom a nm² of its foreign elements on the face, through all the doses (in unlimited growth, the precursor's) of the last cycle, or of most of the last ones where they swing. One usually is after some dose, so a real film may be impure. Growth doesn't count as self-limited where a longer dose of the precursor, or of a co-reactant with Al or Zn, was found to raise the deposit steeply, to several layers. All four functionals put every checked deposition from a halide, a carbonyl or RuO4 too far uphill, by about half of its enthalpy's mean size, so a lack of growth, or etching, may be false even where they agree. This model missed our pass mark against published processes (70% of each outcome right, and temperatures within 50 K, better than guessing their median and 75% in order). So did an earlier version, whose cases guided its changes. It ran at its own doses, on flat faces, and is fitted to no case, but wasn't built blind to any. Growth counted, self-limited or not, at any temperature that the paper tried, unless one foreign solid stayed favoured. The figures are rev-vdW-DF2's. Its new cases are too few for a pass. Of 6 processes that grew the metal, it grew it in 3, but all of those are just old cases with one more dose. In 6 that grew an oxide or a nitride, it grew no metal, but nothing else either. For 7 precursors, its temperatures of decomposition were a mean 219 K from the published ones (42% of the absolute temperature; +162 K with its sign), or 120 K (23%; +40 K) if their carbon can become graphite, against 85 K for guessing their median. Many of the published ones are only upper bounds, and one is disputed. On the old cases, which are no test of the changes, it grew the metal in 19 of the 24 that did (RPBE in 4, and rev-vdW-DF2 in 2 if every adsorbate crowds every other), and wrongly in 3 of the 11 that didn't. It was off by 78 K (16%; +58 K) in 18 lowest reported temperatures of growth, against 47 K for guessing, and by 267 K (50%; +255 K) in 8 of decomposition, or 126 K (24%; +37 K) with graphite, against 86 K. Temperatures outside 50 to 650 °C count as those ends, and without graphite 9 of the 15 precursors didn't decompose below 650 °C. Most of the processes that grew the metal burn the ligands of Ru, Rh or Ir, and none confirms the model's growth from a chloride, or of a silicide or an aluminide. The model also missed our pass mark on published processes for Co, Cu, Ni, Pt, W and four nitrides, with no silicide or aluminide among them. They were listed beforehand, but the model was then changed after runs on closely related cycles, and a few weren't calculated. In rev-vdW-DF2 it grew the metal in 13 of 15 that did (7 if every adsorbate crowds every other, and 4 in RPBE), though two of those were only a Cu precursor's own decomposition. The count stayed at 13 until more of nitrogen's steps were added, which made it 14, but that came after these results had been seen, so the gain is no test. It grew the metal in just 2 of 12 more that had been set aside as poorer tests. It grew a conducting nitride in 2 of 10 that did, and only from 450 °C. Of 28 that gave an oxide, another nitride or nothing, it wrongly grew the conductor in 11 (4 with that crowding), and nothing in 14. With O₂ or O₃ as the only co-reactant, all 12 processes of Co, Cu, Ni and W really gave oxides, but it gave the metal in 7. It was off by a mean 122 K (23% of the absolute temperature; +89 K with its sign) in 11 lowest reported temperatures of growth, most of all on the nitrides, against 79 K for guessing their median. In 11 temperatures of decomposition, many only bounds and none on Cu or Ni, it was off by 264 K (51%; +264 K), or 135 K (26%; +84 K) with graphite, against 66 K. Those figures count as 650 °C the 2 that didn't grow below that, and the 7 that didn't decompose (1 with graphite)."], "members": [{"member": "Ru(C2H5)Cp(CO)2", "note": "None up to 923 K in rev-vdW-DF2, r²SCAN+rVV10, optB88-vdW and RPBE. How much of it would form wasn't calculated. The precursor's carbon has no sink in the model's main runs, so any that stays shuts the face, and limits the growth by assumption. A lack of deposition by the precursor alone, or a window's upper end, is therefore no sign that it's stable. In the other limit, if its carbon can also become graphite with no barrier, which may be too easy, the precursor alone first goes on depositing at 375 °C in rev-vdW-DF2. Only bare C atoms and chains become graphite, so any other fragments can jam the face, and delay that by over 100 K. At 325 °C in rev-vdW-DF2; 350 °C in r²SCAN+rVV10 the cycles don't settle, but swing, and their mean is given. Such swings need the model's uniform layer, and may not be real."}, {"member": "Ru(C6H6)(chd)", "note": "None up to 923 K in rev-vdW-DF2, optB88-vdW and RPBE. Perhaps lower in r²SCAN+rVV10. How much of it would form wasn't calculated. The precursor's carbon has no sink in the model's main runs, so any that stays shuts the face, and limits the growth by assumption. A lack of deposition by the precursor alone, or a window's upper end, is therefore no sign that it's stable. In the other limit, if its carbon can also become graphite with no barrier, which may be too easy, the precursor alone first goes on depositing at 50 °C in rev-vdW-DF2. Only bare C atoms and chains become graphite, so any other fragments can jam the face, and delay that by over 100 K. Only thresholds tell the two apart, so it may still rise in step with the dose. "}, {"member": "Ru(C6H6)(tmm)", "note": "None up to 923 K in rev-vdW-DF2, optB88-vdW and RPBE. The cycles already deposit from 498 K in rev-vdW-DF2 (solid C), 523 K in r²SCAN+rVV10 (solid C) and 423 K in optB88-vdW (solid C), and only the favouring of that solid keeps this from counting. How much of it would form wasn't calculated. The precursor's carbon has no sink in the model's main runs, so any that stays shuts the face, and limits the growth by assumption. A lack of deposition by the precursor alone, or a window's upper end, is therefore no sign that it's stable. In the other limit, if its carbon can also become graphite with no barrier, which may be too easy, the precursor alone first goes on depositing at 275 °C in rev-vdW-DF2. Only bare C atoms and chains become graphite, so any other fragments can jam the face, and delay that by over 100 K.", "r²SCAN+rVV10": 598.0}, {"member": "Ru(CH2CHCH2)2(cod)", "note": "None up to 923 K in rev-vdW-DF2, r²SCAN+rVV10, optB88-vdW and RPBE. The cycles already deposit from 723 K in rev-vdW-DF2 (solid C), 673 K in r²SCAN+rVV10 (solid C) and 673 K in optB88-vdW (solid C), and only the favouring of that solid keeps this from counting. How much of it would form wasn't calculated. The precursor's carbon has no sink in the model's main runs, so any that stays shuts the face, and limits the growth by assumption. A lack of deposition by the precursor alone, or a window's upper end, is therefore no sign that it's stable. In the other limit, if its carbon can also become graphite with no barrier, which may be too easy, the precursor alone first goes on depositing at 350 °C in rev-vdW-DF2. Only bare C atoms and chains become graphite, so any other fragments can jam the face, and delay that by over 100 K."}, {"member": "Ru(CH2CHCHCH2)(CO)3", "note": "None up to 923 K in rev-vdW-DF2 and optB88-vdW. The cycles already deposit from 598 K in rev-vdW-DF2 (solid C), 573 K in optB88-vdW (solid C) and 498 K in RPBE (solid C), and only the favouring of that solid keeps this from counting. How much of it would form wasn't calculated. As the precursor lands, a ligand already lets go of much of its hold on the metal, so its binding includes that, and its first barriers aren't those of the whole molecule. Whether a search finds such a form is partly chance, and can make similar precursors' binding differ by over 2 eV. The precursor's carbon has no sink in the model's main runs, so any that stays shuts the face, and limits the growth by assumption. A lack of deposition by the precursor alone, or a window's upper end, is therefore no sign that it's stable. Only bare C atoms and chains become graphite, so any other fragments can jam the face, and delay that by over 100 K.", "RPBE": 923.0}, {"member": "Ru(CH2CHCHCH2)(PhEt)", "note": "None up to 923 K in rev-vdW-DF2 and optB88-vdW. The cycles already deposit from 573 K in rev-vdW-DF2 (solid C), 548 K in r²SCAN+rVV10 (solid C), 548 K in optB88-vdW (solid C) and 873 K in RPBE (solid C), and only the favouring of that solid keeps this from counting. How much of it would form wasn't calculated. As the precursor lands, a ligand already lets go of much of its hold on the metal, so its binding includes that, and its first barriers aren't those of the whole molecule. Whether a search finds such a form is partly chance, and can make similar precursors' binding differ by over 2 eV. The precursor's carbon has no sink in the model's main runs, so any that stays shuts the face, and limits the growth by assumption. A lack of deposition by the precursor alone, or a window's upper end, is therefore no sign that it's stable. Only bare C atoms and chains become graphite, so any other fragments can jam the face, and delay that by over 100 K.", "r²SCAN+rVV10": 673.0, "RPBE": 923.0}, {"member": "Ru(CH3)Cp(CO)2", "note": "None up to 923 K in rev-vdW-DF2, r²SCAN+rVV10 and optB88-vdW. The cycles already deposit from 648 K in rev-vdW-DF2 (solid C), 648 K in r²SCAN+rVV10 (solid C), 648 K in optB88-vdW (solid C) and 598 K in RPBE (solid C), and only the favouring of that solid keeps this from counting. How much of it would form wasn't calculated. The precursor's carbon has no sink in the model's main runs, so any that stays shuts the face, and limits the growth by assumption. A lack of deposition by the precursor alone, or a window's upper end, is therefore no sign that it's stable. In the other limit, if its carbon can also become graphite with no barrier, which may be too easy, the precursor alone first goes on depositing at 400 °C in rev-vdW-DF2. Only bare C atoms and chains become graphite, so any other fragments can jam the face, and delay that by over 100 K. At 375 °C in rev-vdW-DF2; 350 to 375 °C in optB88-vdW the cycles don't settle, but swing, and their mean is given. Such swings need the model's uniform layer, and may not be real.", "RPBE": 923.0}, {"member": "Ru(CO)5", "note": "Perhaps lower in optB88-vdW and RPBE. The precursor's carbon has no sink in the model's main runs, so any that stays shuts the face, and limits the growth by assumption. A lack of deposition by the precursor alone, or a window's upper end, is therefore no sign that it's stable. In the other limit, if its carbon can also become graphite with no barrier, which may be too easy, the precursor alone first goes on depositing at 75 °C in rev-vdW-DF2. Only bare C atoms and chains become graphite, so any other fragments can jam the face, and delay that by over 100 K.", "rev-vdW-DF2": 348.0}, {"member": "Ru(EtCp)(dmpd)", "note": "None up to 923 K in rev-vdW-DF2, r²SCAN+rVV10, optB88-vdW and RPBE. How much of it would form wasn't calculated. The precursor's carbon has no sink in the model's main runs, so any that stays shuts the face, and limits the growth by assumption. A lack of deposition by the precursor alone, or a window's upper end, is therefore no sign that it's stable. Only bare C atoms and chains become graphite, so any other fragments can jam the face, and delay that by over 100 K."}, {"member": "Ru(EtCp)2", "note": "None up to 923 K in rev-vdW-DF2, r²SCAN+rVV10, optB88-vdW and RPBE. The cycles already deposit from 723 K in rev-vdW-DF2 (solid C), 598 K in r²SCAN+rVV10 (solid C) and 673 K in optB88-vdW (solid C), and only the favouring of that solid keeps this from counting. How much of it would form wasn't calculated. The precursor's carbon has no sink in the model's main runs, so any that stays shuts the face, and limits the growth by assumption. A lack of deposition by the precursor alone, or a window's upper end, is therefore no sign that it's stable. Only bare C atoms and chains become graphite, so any other fragments can jam the face, and delay that by over 100 K."}, {"member": "Ru(Me-amd)2(CO)2", "note": "None up to 923 K in rev-vdW-DF2, optB88-vdW and RPBE. The cycles already deposit from 448 K in rev-vdW-DF2 (solid C), 498 K in r²SCAN+rVV10 (solid C) and 448 K in optB88-vdW (solid C), and only the favouring of that solid keeps this from counting. How much of it would form wasn't calculated. As the precursor lands, a ligand already lets go of much of its hold on the metal, so its binding includes that, and its first barriers aren't those of the whole molecule. Whether a search finds such a form is partly chance, and can make similar precursors' binding differ by over 2 eV. The precursor's carbon has no sink in the model's main runs, so any that stays shuts the face, and limits the growth by assumption. A lack of deposition by the precursor alone, or a window's upper end, is therefore no sign that it's stable. Only bare C atoms and chains become graphite, so any other fragments can jam the face, and delay that by over 100 K.", "r²SCAN+rVV10": 573.0}, {"member": "Ru(MeCp)2", "note": "None up to 923 K in rev-vdW-DF2, r²SCAN+rVV10, optB88-vdW and RPBE. How much of it would form wasn't calculated. The precursor's carbon has no sink in the model's main runs, so any that stays shuts the face, and limits the growth by assumption. A lack of deposition by the precursor alone, or a window's upper end, is therefore no sign that it's stable. In the other limit, if its carbon can also become graphite with no barrier, which may be too easy, the precursor alone first goes on depositing at 375 °C in rev-vdW-DF2. Only bare C atoms and chains become graphite, so any other fragments can jam the face, and delay that by over 100 K."}, {"member": "Ru(PF3)5", "note": "None up to 923 K in rev-vdW-DF2, r²SCAN+rVV10, optB88-vdW and RPBE."}, {"member": "Ru(PhEt)(chd)", "note": "None up to 923 K in rev-vdW-DF2, r²SCAN+rVV10, optB88-vdW and RPBE. How much of it would form wasn't calculated. The precursor's carbon has no sink in the model's main runs, so any that stays shuts the face, and limits the growth by assumption. A lack of deposition by the precursor alone, or a window's upper end, is therefore no sign that it's stable. Only bare C atoms and chains become graphite, so any other fragments can jam the face, and delay that by over 100 K."}, {"member": "Ru(acac)2(CO)2", "note": "None up to 923 K in rev-vdW-DF2, optB88-vdW and RPBE. The cycles already deposit from 448 K in rev-vdW-DF2 (solid C), 423 K in r²SCAN+rVV10 (solid C) and 448 K in optB88-vdW (solid C), and only the favouring of that solid keeps this from counting. How much of it would form wasn't calculated. The precursor's carbon has no sink in the model's main runs, so any that stays shuts the face, and limits the growth by assumption. A lack of deposition by the precursor alone, or a window's upper end, is therefore no sign that it's stable. Only bare C atoms and chains become graphite, so any other fragments can jam the face, and delay that by over 100 K.", "r²SCAN+rVV10": 573.0}, {"member": "Ru(acac)3", "note": "None up to 923 K in rev-vdW-DF2, optB88-vdW and RPBE. The cycles already deposit from 473 K in rev-vdW-DF2 (solid C), 473 K in r²SCAN+rVV10 (solid C) and 473 K in optB88-vdW (solid C), and only the favouring of that solid keeps this from counting. How much of it would form wasn't calculated. The precursor's carbon has no sink in the model's main runs, so any that stays shuts the face, and limits the growth by assumption. A lack of deposition by the precursor alone, or a window's upper end, is therefore no sign that it's stable. Only bare C atoms and chains become graphite, so any other fragments can jam the face, and delay that by over 100 K.", "r²SCAN+rVV10": 573.0}, {"member": "Ru(chd)(CO)3", "note": "None up to 923 K in rev-vdW-DF2 and r²SCAN+rVV10. How much of it would form wasn't calculated. The precursor's carbon has no sink in the model's main runs, so any that stays shuts the face, and limits the growth by assumption. A lack of deposition by the precursor alone, or a window's upper end, is therefore no sign that it's stable. In the other limit, if its carbon can also become graphite with no barrier, which may be too easy, the precursor alone first goes on depositing at 100 °C in rev-vdW-DF2. Only bare C atoms and chains become graphite, so any other fragments can jam the face, and delay that by over 100 K.", "optB88-vdW": 348.0}, {"member": "Ru(cod)(CO)3", "note": "None up to 923 K in rev-vdW-DF2, r²SCAN+rVV10 and optB88-vdW. How much of it would form wasn't calculated. The precursor's carbon has no sink in the model's main runs, so any that stays shuts the face, and limits the growth by assumption. A lack of deposition by the precursor alone, or a window's upper end, is therefore no sign that it's stable. In the other limit, if its carbon can also become graphite with no barrier, which may be too easy, the precursor alone first goes on depositing at 325 °C in rev-vdW-DF2. Only bare C atoms and chains become graphite, so any other fragments can jam the face, and delay that by over 100 K. At 350 °C in r²SCAN+rVV10; 350 °C in optB88-vdW the cycles don't settle, but swing, and their mean is given. Such swings need the model's uniform layer, and may not be real.", "RPBE": 923.0}, {"member": "Ru(cymene)(chd)", "note": "None up to 923 K in rev-vdW-DF2, r²SCAN+rVV10, optB88-vdW and RPBE. The cycles already deposit from 723 K in rev-vdW-DF2 (solid C), 598 K in r²SCAN+rVV10 (solid C) and 648 K in optB88-vdW (solid C), and only the favouring of that solid keeps this from counting. How much of it would form wasn't calculated. The precursor's carbon has no sink in the model's main runs, so any that stays shuts the face, and limits the growth by assumption. A lack of deposition by the precursor alone, or a window's upper end, is therefore no sign that it's stable. Only bare C atoms and chains become graphite, so any other fragments can jam the face, and delay that by over 100 K."}, {"member": "Ru(cymene)(tmm)", "note": "None up to 923 K in rev-vdW-DF2, optB88-vdW and RPBE. How much of it would form wasn't calculated. The precursor's carbon has no sink in the model's main runs, so any that stays shuts the face, and limits the growth by assumption. A lack of deposition by the precursor alone, or a window's upper end, is therefore no sign that it's stable. Only bare C atoms and chains become graphite, so any other fragments can jam the face, and delay that by over 100 K.", "r²SCAN+rVV10": 673.0}, {"member": "Ru(dmbd)(CO)3", "note": "None up to 923 K in rev-vdW-DF2 and optB88-vdW. The cycles already deposit from 498 K in rev-vdW-DF2 (solid C), 498 K in r²SCAN+rVV10 (solid C), 473 K in optB88-vdW (solid C) and 498 K in RPBE (solid C), and only the favouring of that solid keeps this from counting. How much of it would form wasn't calculated. The precursor's carbon has no sink in the model's main runs, so any that stays shuts the face, and limits the growth by assumption. A lack of deposition by the precursor alone, or a window's upper end, is therefore no sign that it's stable. In the other limit, if its carbon can also become graphite with no barrier, which may be too easy, the precursor alone first goes on depositing at 275 °C in rev-vdW-DF2. Only bare C atoms and chains become graphite, so any other fragments can jam the face, and delay that by over 100 K.", "r²SCAN+rVV10": 573.0, "RPBE": 923.0}, {"member": "Ru(dmpd)2", "note": "None up to 923 K in rev-vdW-DF2, optB88-vdW and RPBE. The cycles already deposit from 473 K in rev-vdW-DF2 (solid C), 498 K in r²SCAN+rVV10 (solid C) and 448 K in optB88-vdW (solid C), and only the favouring of that solid keeps this from counting. How much of it would form wasn't calculated. The precursor's carbon has no sink in the model's main runs, so any that stays shuts the face, and limits the growth by assumption. A lack of deposition by the precursor alone, or a window's upper end, is therefore no sign that it's stable. Only bare C atoms and chains become graphite, so any other fragments can jam the face, and delay that by over 100 K.", "r²SCAN+rVV10": 573.0}, {"member": "Ru(hfac)2(CO)2", "note": "None up to 923 K in rev-vdW-DF2, optB88-vdW and RPBE. The cycles already deposit from 448 K in rev-vdW-DF2 (solid C), 423 K in r²SCAN+rVV10 (solid C) and 423 K in optB88-vdW (solid C), and only the favouring of that solid keeps this from counting. How much of it would form wasn't calculated. The precursor's carbon has no sink in the model's main runs, so any that stays shuts the face, and limits the growth by assumption. A lack of deposition by the precursor alone, or a window's upper end, is therefore no sign that it's stable. In the other limit, if its carbon can also become graphite with no barrier, which may be too easy, the precursor alone still stops up to 650 °C in rev-vdW-DF2. Other residues, or fragments that don't reach bare C, can still shut the face, so that is no sign of stability either. Such swings need the model's uniform layer, and may not be real.", "r²SCAN+rVV10": 548.0}, {"member": "Ru(tmm)(CO)3", "note": "None up to 923 K in rev-vdW-DF2 and optB88-vdW. How much of it would form wasn't calculated. The precursor's carbon has no sink in the model's main runs, so any that stays shuts the face, and limits the growth by assumption. A lack of deposition by the precursor alone, or a window's upper end, is therefore no sign that it's stable. Only bare C atoms and chains become graphite, so any other fragments can jam the face, and delay that by over 100 K. ", "r²SCAN+rVV10": 598.0, "RPBE": 923.0}, {"member": "Ru3(CO)12", "note": "Perhaps lower in RPBE. The precursor's carbon has no sink in the model's main runs, so any that stays shuts the face, and limits the growth by assumption. A lack of deposition by the precursor alone, or a window's upper end, is therefore no sign that it's stable. In the other limit, if its carbon can also become graphite with no barrier, which may be too easy, the precursor alone first goes on depositing at 100 °C in rev-vdW-DF2. Only bare C atoms and chains become graphite, so any other fragments can jam the face, and delay that by over 100 K.", "rev-vdW-DF2": 348.0, "r²SCAN+rVV10": 398.0, "optB88-vdW": 348.0}, {"member": "RuCl4", "note": "With shared crowding, 498 K. RuCl3 (which is assumed to be as volatile as RuI3) leaves as fast as its vapour pressure in the model allows at 400 to 575 °C in rev-vdW-DF2; 350 to 600 °C in r²SCAN+rVV10; 425 to 625 °C in optB88-vdW. That rate is an upper bound, and the pressure can be several powers of ten off, so any etching, onset or end of growth there is unsure. Each functional takes free RuCl4 at its own lowest spin, with 0 unpaired electrons in rev-vdW-DF2, but 4 in r²SCAN+rVV10. On the face they all began from rev-vdW-DF2's spin, so one that favours another may bind it too weakly, by up to several tenths of an eV.", "rev-vdW-DF2": 448.0, "r²SCAN+rVV10": 473.0, "optB88-vdW": 423.0, "RPBE": 473.0}, {"member": "RuCp2", "note": "None up to 923 K in rev-vdW-DF2, r²SCAN+rVV10, optB88-vdW and RPBE. How much of it would form wasn't calculated. The precursor's carbon has no sink in the model's main runs, so any that stays shuts the face, and limits the growth by assumption. A lack of deposition by the precursor alone, or a window's upper end, is therefore no sign that it's stable. In the other limit, if its carbon can also become graphite with no barrier, which may be too easy, the precursor alone first goes on depositing at 375 °C in rev-vdW-DF2. Only bare C atoms and chains become graphite, so any other fragments can jam the face, and delay that by over 100 K. At 350 °C in rev-vdW-DF2; 350 to 375 °C in optB88-vdW the cycles don't settle, but swing, and their mean is given. Such swings need the model's uniform layer, and may not be real."}, {"member": "RuF5", "note": "That rate is an upper bound, and the pressure can be several powers of ten off, so any etching, onset or end of growth there is unsure. ", "r²SCAN+rVV10": 348.0, "optB88-vdW": 348.0}, {"member": "RuH2(PF3)4", "note": "None up to 923 K in RPBE. Perhaps lower in rev-vdW-DF2, r²SCAN+rVV10 and optB88-vdW. "}, {"member": "RuO4", "note": "With shared crowding, 523 K. The cycles already deposit from 423 K in optB88-vdW (solid RuO2), and only the favouring of that solid keeps this from counting. How much of it would form wasn't calculated. At 275 °C rev-vdW-DF2 favours solid RuO2 after RuO4, by 0.18 eV an atom. The model keeps such atoms on top, for another dose to remove, so a real film may be less pure, or that solid. RuO3 leaves as fast as its vapour pressure in the model allows at 425 to 650 °C in rev-vdW-DF2; 625 to 650 °C in r²SCAN+rVV10; 450 to 650 °C in optB88-vdW. That rate is an upper bound, and the pressure can be several powers of ten off, so any etching, onset or end of growth there is unsure.", "rev-vdW-DF2": 423.0, "optB88-vdW": 448.0, "RPBE": 448.0}, {"member": "RuOF4", "note": "None up to 923 K in RPBE. At 375 °C rev-vdW-DF2 favours solid RuO2 after RuOF4, by 0.37 eV an atom. The model keeps such atoms on top, for another dose to remove, so a real film may be less pure, or that solid. That rate is an upper bound, and the pressure can be several powers of ten off, so any etching, onset or end of growth there is unsure. Up to 400 °C the film is etched as RuF4 (which is assumed to be as volatile as RhF4) in only some functionals (350 to 400 °C in RPBE), so that may be their error.", "r²SCAN+rVV10": 448.0, "optB88-vdW": 423.0}, {"member": "[RuCl2(CO)3]2", "note": "With shared crowding, 523 K. The precursor's carbon has no sink in the model's main runs, so any that stays shuts the face, and limits the growth by assumption. A lack of deposition by the precursor alone, or a window's upper end, is therefore no sign that it's stable. Only bare C atoms and chains become graphite, so any other fragments can jam the face, and delay that by over 100 K. RuCl3 (which is assumed to be as volatile as RuI3) leaves as fast as its vapour pressure in the model allows at 425 to 475 °C in rev-vdW-DF2; 375 to 550 °C in r²SCAN+rVV10; 425 to 525 °C in optB88-vdW. That rate is an upper bound, and the pressure can be several powers of ten off, so any etching, onset or end of growth there is unsure.", "rev-vdW-DF2": 398.0, "r²SCAN+rVV10": 448.0, "optB88-vdW": 398.0}]}, {"quantity": "the lowest temperature at which the precursor by itself goes on depositing its metal, or a carbide, nitride, oxide or phosphide of it, in K", "methods_and_checks": ["Our own mean-field simulations of thermal ALD on one face of the film, every 25 °C from 50 to 650 °C, with rate constants from plane-wave DFT: rev-vdW-DF2's structures and vibrations, and each functional's single points. Doses are 10 Pa of the precursor for 2 s and 100 Pa of each co-reactant for 10 s. optB88-vdW is close kin to rev-vdW-DF2, and RPBE has no dispersion, which can give a molecule a false barrier to landing. The model has only the film's own surface and buries free carbon only where a quantity says so, so it can miss the decomposition that ends a real window. It assumes that by-products never return, so that an uphill cycle can run, that a dose of Si or B limits itself, and that just one layer of a compound film can react in a cycle, and mixes freely. It also assumes that H and a co-reactant's own species don't crowd the precursor's, though in DFT's layers they do. Many windows rest on that, so a note gives rev-vdW-DF2's value with shared crowding where it differs. Each cycle has its own list of steps, whose choice can change a carbon-bearing precursor's growth hundreds of times, and decide whether there is any. A full layer can jam, since a step's products need their whole size in it, which can give a false lack of growth. Growth counts as the film's where it's near its composition, the precursor doesn't go on depositing with its residues, and no one foreign solid stays favoured, with over one atom a nm² of its foreign elements on the face, through all the doses (in unlimited growth, the precursor's) of the last cycle, or of most of the last ones where they swing. One usually is after some dose, so a real film may be impure. Growth doesn't count as self-limited where a longer dose of the precursor, or of a co-reactant with Al or Zn, was found to raise the deposit steeply, to several layers. All four functionals put every checked deposition from a halide, a carbonyl or RuO4 too far uphill, by about half of its enthalpy's mean size, so a lack of growth, or etching, may be false even where they agree. This model missed our pass mark against published processes (70% of each outcome right, and temperatures within 50 K, better than guessing their median and 75% in order). So did an earlier version, whose cases guided its changes. It ran at its own doses, on flat faces, and is fitted to no case, but wasn't built blind to any. Growth counted, self-limited or not, at any temperature that the paper tried, unless one foreign solid stayed favoured. The figures are rev-vdW-DF2's. Its new cases are too few for a pass. Of 6 processes that grew the metal, it grew it in 3, but all of those are just old cases with one more dose. In 6 that grew an oxide or a nitride, it grew no metal, but nothing else either. For 7 precursors, its temperatures of decomposition were a mean 219 K from the published ones (42% of the absolute temperature; +162 K with its sign), or 120 K (23%; +40 K) if their carbon can become graphite, against 85 K for guessing their median. Many of the published ones are only upper bounds, and one is disputed. On the old cases, which are no test of the changes, it grew the metal in 19 of the 24 that did (RPBE in 4, and rev-vdW-DF2 in 2 if every adsorbate crowds every other), and wrongly in 3 of the 11 that didn't. It was off by 78 K (16%; +58 K) in 18 lowest reported temperatures of growth, against 47 K for guessing, and by 267 K (50%; +255 K) in 8 of decomposition, or 126 K (24%; +37 K) with graphite, against 86 K. Temperatures outside 50 to 650 °C count as those ends, and without graphite 9 of the 15 precursors didn't decompose below 650 °C. Most of the processes that grew the metal burn the ligands of Ru, Rh or Ir, and none confirms the model's growth from a chloride, or of a silicide or an aluminide. The model also missed our pass mark on published processes for Co, Cu, Ni, Pt, W and four nitrides, with no silicide or aluminide among them. They were listed beforehand, but the model was then changed after runs on closely related cycles, and a few weren't calculated. In rev-vdW-DF2 it grew the metal in 13 of 15 that did (7 if every adsorbate crowds every other, and 4 in RPBE), though two of those were only a Cu precursor's own decomposition. The count stayed at 13 until more of nitrogen's steps were added, which made it 14, but that came after these results had been seen, so the gain is no test. It grew the metal in just 2 of 12 more that had been set aside as poorer tests. It grew a conducting nitride in 2 of 10 that did, and only from 450 °C. Of 28 that gave an oxide, another nitride or nothing, it wrongly grew the conductor in 11 (4 with that crowding), and nothing in 14. With O₂ or O₃ as the only co-reactant, all 12 processes of Co, Cu, Ni and W really gave oxides, but it gave the metal in 7. It was off by a mean 122 K (23% of the absolute temperature; +89 K with its sign) in 11 lowest reported temperatures of growth, most of all on the nitrides, against 79 K for guessing their median. In 11 temperatures of decomposition, many only bounds and none on Cu or Ni, it was off by 264 K (51%; +264 K), or 135 K (26%; +84 K) with graphite, against 66 K. Those figures count as 650 °C the 2 that didn't grow below that, and the 7 that didn't decompose (1 with graphite)."], "members": [{"member": "Ru(C2H5)Cp(CO)2", "note": "No temperature can be given in rev-vdW-DF2, r²SCAN+rVV10, optB88-vdW and RPBE. The precursor's carbon has no sink in the model's main runs, so any that stays shuts the face, and limits the growth by assumption. A lack of deposition by the precursor alone, or a window's upper end, is therefore no sign that it's stable. In the other limit, if its carbon can also become graphite with no barrier, which may be too easy, the precursor alone first goes on depositing at 375 °C in rev-vdW-DF2. Only bare C atoms and chains become graphite, so any other fragments can jam the face, and delay that by over 100 K."}, {"member": "Ru(C6H6)(chd)", "note": "No temperature can be given in RPBE. Perhaps lower in rev-vdW-DF2, r²SCAN+rVV10 and optB88-vdW. The precursor's carbon has no sink in the model's main runs, so any that stays shuts the face, and limits the growth by assumption. A lack of deposition by the precursor alone, or a window's upper end, is therefore no sign that it's stable. In the other limit, if its carbon can also become graphite with no barrier, which may be too easy, the precursor alone first goes on depositing at 50 °C in rev-vdW-DF2. Only bare C atoms and chains become graphite, so any other fragments can jam the face, and delay that by over 100 K."}, {"member": "Ru(C6H6)(tmm)", "note": "No temperature can be given in rev-vdW-DF2, r²SCAN+rVV10, optB88-vdW and RPBE. The precursor's carbon has no sink in the model's main runs, so any that stays shuts the face, and limits the growth by assumption. A lack of deposition by the precursor alone, or a window's upper end, is therefore no sign that it's stable. In the other limit, if its carbon can also become graphite with no barrier, which may be too easy, the precursor alone first goes on depositing at 275 °C in rev-vdW-DF2. Only bare C atoms and chains become graphite, so any other fragments can jam the face, and delay that by over 100 K."}, {"member": "Ru(CH2CHCH2)2(cod)", "note": "No temperature can be given in rev-vdW-DF2, r²SCAN+rVV10, optB88-vdW and RPBE. The precursor's carbon has no sink in the model's main runs, so any that stays shuts the face, and limits the growth by assumption. A lack of deposition by the precursor alone, or a window's upper end, is therefore no sign that it's stable. In the other limit, if its carbon can also become graphite with no barrier, which may be too easy, the precursor alone first goes on depositing at 350 °C in rev-vdW-DF2. Only bare C atoms and chains become graphite, so any other fragments can jam the face, and delay that by over 100 K."}, {"member": "Ru(CH2CHCHCH2)(CO)3", "note": "No temperature can be given in r²SCAN+rVV10 and RPBE. With shared crowding, 873 K. As the precursor lands, a ligand already lets go of much of its hold on the metal, so its binding includes that, and its first barriers aren't those of the whole molecule. Whether a search finds such a form is partly chance, and can make similar precursors' binding differ by over 2 eV. The precursor's carbon has no sink in the model's main runs, so any that stays shuts the face, and limits the growth by assumption. A lack of deposition by the precursor alone, or a window's upper end, is therefore no sign that it's stable. Only bare C atoms and chains become graphite, so any other fragments can jam the face, and delay that by over 100 K.", "rev-vdW-DF2": 898.0, "optB88-vdW": 848.0}, {"member": "Ru(CH2CHCHCH2)(PhEt)", "note": "No temperature can be given in rev-vdW-DF2, r²SCAN+rVV10, optB88-vdW and RPBE. As the precursor lands, a ligand already lets go of much of its hold on the metal, so its binding includes that, and its first barriers aren't those of the whole molecule. Whether a search finds such a form is partly chance, and can make similar precursors' binding differ by over 2 eV. The precursor's carbon has no sink in the model's main runs, so any that stays shuts the face, and limits the growth by assumption. A lack of deposition by the precursor alone, or a window's upper end, is therefore no sign that it's stable. Only bare C atoms and chains become graphite, so any other fragments can jam the face, and delay that by over 100 K."}, {"member": "Ru(CH3)Cp(CO)2", "note": "No temperature can be given in rev-vdW-DF2, r²SCAN+rVV10, optB88-vdW and RPBE. The precursor's carbon has no sink in the model's main runs, so any that stays shuts the face, and limits the growth by assumption. A lack of deposition by the precursor alone, or a window's upper end, is therefore no sign that it's stable. In the other limit, if its carbon can also become graphite with no barrier, which may be too easy, the precursor alone first goes on depositing at 400 °C in rev-vdW-DF2. Only bare C atoms and chains become graphite, so any other fragments can jam the face, and delay that by over 100 K."}, {"member": "Ru(CO)5", "note": "Perhaps lower in optB88-vdW and RPBE. The precursor's carbon has no sink in the model's main runs, so any that stays shuts the face, and limits the growth by assumption. A lack of deposition by the precursor alone, or a window's upper end, is therefore no sign that it's stable. In the other limit, if its carbon can also become graphite with no barrier, which may be too easy, the precursor alone first goes on depositing at 75 °C in rev-vdW-DF2. Only bare C atoms and chains become graphite, so any other fragments can jam the face, and delay that by over 100 K.", "rev-vdW-DF2": 348.0, "r²SCAN+rVV10": 398.0}, {"member": "Ru(EtCp)(dmpd)", "note": "No temperature can be given in rev-vdW-DF2, r²SCAN+rVV10, optB88-vdW and RPBE. The precursor's carbon has no sink in the model's main runs, so any that stays shuts the face, and limits the growth by assumption. A lack of deposition by the precursor alone, or a window's upper end, is therefore no sign that it's stable. Only bare C atoms and chains become graphite, so any other fragments can jam the face, and delay that by over 100 K."}, {"member": "Ru(EtCp)2", "note": "No temperature can be given in rev-vdW-DF2, r²SCAN+rVV10, optB88-vdW and RPBE. The precursor's carbon has no sink in the model's main runs, so any that stays shuts the face, and limits the growth by assumption. A lack of deposition by the precursor alone, or a window's upper end, is therefore no sign that it's stable. Only bare C atoms and chains become graphite, so any other fragments can jam the face, and delay that by over 100 K."}, {"member": "Ru(Me-amd)2(CO)2", "note": "No temperature can be given in rev-vdW-DF2, r²SCAN+rVV10, optB88-vdW and RPBE. As the precursor lands, a ligand already lets go of much of its hold on the metal, so its binding includes that, and its first barriers aren't those of the whole molecule. Whether a search finds such a form is partly chance, and can make similar precursors' binding differ by over 2 eV. The precursor's carbon has no sink in the model's main runs, so any that stays shuts the face, and limits the growth by assumption. A lack of deposition by the precursor alone, or a window's upper end, is therefore no sign that it's stable. Only bare C atoms and chains become graphite, so any other fragments can jam the face, and delay that by over 100 K."}, {"member": "Ru(MeCp)2", "note": "No temperature can be given in rev-vdW-DF2, r²SCAN+rVV10, optB88-vdW and RPBE. The precursor's carbon has no sink in the model's main runs, so any that stays shuts the face, and limits the growth by assumption. A lack of deposition by the precursor alone, or a window's upper end, is therefore no sign that it's stable. In the other limit, if its carbon can also become graphite with no barrier, which may be too easy, the precursor alone first goes on depositing at 375 °C in rev-vdW-DF2. Only bare C atoms and chains become graphite, so any other fragments can jam the face, and delay that by over 100 K."}, {"member": "Ru(PF3)5", "note": "None up to 923 K in rev-vdW-DF2 and RPBE.", "r²SCAN+rVV10": 748.0, "optB88-vdW": 648.0}, {"member": "Ru(PhEt)(chd)", "note": "No temperature can be given in rev-vdW-DF2, r²SCAN+rVV10 and RPBE. The precursor's carbon has no sink in the model's main runs, so any that stays shuts the face, and limits the growth by assumption. A lack of deposition by the precursor alone, or a window's upper end, is therefore no sign that it's stable. Only bare C atoms and chains become graphite, so any other fragments can jam the face, and delay that by over 100 K.", "optB88-vdW": 773.0}, {"member": "Ru(acac)2(CO)2", "note": "No temperature can be given in rev-vdW-DF2, r²SCAN+rVV10, optB88-vdW and RPBE. The precursor's carbon has no sink in the model's main runs, so any that stays shuts the face, and limits the growth by assumption. A lack of deposition by the precursor alone, or a window's upper end, is therefore no sign that it's stable. Only bare C atoms and chains become graphite, so any other fragments can jam the face, and delay that by over 100 K."}, {"member": "Ru(acac)3", "note": "No temperature can be given in rev-vdW-DF2, r²SCAN+rVV10, optB88-vdW and RPBE. The precursor's carbon has no sink in the model's main runs, so any that stays shuts the face, and limits the growth by assumption. A lack of deposition by the precursor alone, or a window's upper end, is therefore no sign that it's stable. Only bare C atoms and chains become graphite, so any other fragments can jam the face, and delay that by over 100 K."}, {"member": "Ru(chd)(CO)3", "note": "The precursor's carbon has no sink in the model's main runs, so any that stays shuts the face, and limits the growth by assumption. A lack of deposition by the precursor alone, or a window's upper end, is therefore no sign that it's stable. In the other limit, if its carbon can also become graphite with no barrier, which may be too easy, the precursor alone first goes on depositing at 100 °C in rev-vdW-DF2. Only bare C atoms and chains become graphite, so any other fragments can jam the face, and delay that by over 100 K.", "optB88-vdW": 348.0}, {"member": "Ru(cod)(CO)3", "note": "No temperature can be given in rev-vdW-DF2, r²SCAN+rVV10 and RPBE. The precursor's carbon has no sink in the model's main runs, so any that stays shuts the face, and limits the growth by assumption. A lack of deposition by the precursor alone, or a window's upper end, is therefore no sign that it's stable. In the other limit, if its carbon can also become graphite with no barrier, which may be too easy, the precursor alone first goes on depositing at 325 °C in rev-vdW-DF2. Only bare C atoms and chains become graphite, so any other fragments can jam the face, and delay that by over 100 K.", "optB88-vdW": 923.0}, {"member": "Ru(cymene)(chd)", "note": "No temperature can be given in rev-vdW-DF2, r²SCAN+rVV10, optB88-vdW and RPBE. The precursor's carbon has no sink in the model's main runs, so any that stays shuts the face, and limits the growth by assumption. A lack of deposition by the precursor alone, or a window's upper end, is therefore no sign that it's stable. Only bare C atoms and chains become graphite, so any other fragments can jam the face, and delay that by over 100 K."}, {"member": "Ru(cymene)(tmm)", "note": "No temperature can be given in rev-vdW-DF2, r²SCAN+rVV10, optB88-vdW and RPBE. The precursor's carbon has no sink in the model's main runs, so any that stays shuts the face, and limits the growth by assumption. A lack of deposition by the precursor alone, or a window's upper end, is therefore no sign that it's stable. Only bare C atoms and chains become graphite, so any other fragments can jam the face, and delay that by over 100 K."}, {"member": "Ru(dmbd)(CO)3", "note": "No temperature can be given in RPBE. With shared crowding, 673 K. The precursor's carbon has no sink in the model's main runs, so any that stays shuts the face, and limits the growth by assumption. A lack of deposition by the precursor alone, or a window's upper end, is therefore no sign that it's stable. In the other limit, if its carbon can also become graphite with no barrier, which may be too easy, the precursor alone first goes on depositing at 275 °C in rev-vdW-DF2. Only bare C atoms and chains become graphite, so any other fragments can jam the face, and delay that by over 100 K.", "r²SCAN+rVV10": 723.0, "optB88-vdW": 673.0}, {"member": "Ru(dmpd)2", "note": "No temperature can be given in rev-vdW-DF2, r²SCAN+rVV10, optB88-vdW and RPBE. The precursor's carbon has no sink in the model's main runs, so any that stays shuts the face, and limits the growth by assumption. A lack of deposition by the precursor alone, or a window's upper end, is therefore no sign that it's stable. Only bare C atoms and chains become graphite, so any other fragments can jam the face, and delay that by over 100 K."}, {"member": "Ru(hfac)2(CO)2", "note": "No temperature can be given in rev-vdW-DF2, r²SCAN+rVV10, optB88-vdW and RPBE. The precursor's carbon has no sink in the model's main runs, so any that stays shuts the face, and limits the growth by assumption. A lack of deposition by the precursor alone, or a window's upper end, is therefore no sign that it's stable. In the other limit, if its carbon can also become graphite with no barrier, which may be too easy, the precursor alone still stops up to 650 °C in rev-vdW-DF2. Other residues, or fragments that don't reach bare C, can still shut the face, so that is no sign of stability either."}, {"member": "Ru(tmm)(CO)3", "note": "No temperature can be given in RPBE. With shared crowding, 598 K. The precursor's carbon has no sink in the model's main runs, so any that stays shuts the face, and limits the growth by assumption. A lack of deposition by the precursor alone, or a window's upper end, is therefore no sign that it's stable. Only bare C atoms and chains become graphite, so any other fragments can jam the face, and delay that by over 100 K.", "r²SCAN+rVV10": 648.0, "optB88-vdW": 598.0}, {"member": "Ru3(CO)12", "note": "Perhaps lower in RPBE. The precursor's carbon has no sink in the model's main runs, so any that stays shuts the face, and limits the growth by assumption. A lack of deposition by the precursor alone, or a window's upper end, is therefore no sign that it's stable. In the other limit, if its carbon can also become graphite with no barrier, which may be too easy, the precursor alone first goes on depositing at 100 °C in rev-vdW-DF2. Only bare C atoms and chains become graphite, so any other fragments can jam the face, and delay that by over 100 K.", "r²SCAN+rVV10": 398.0, "optB88-vdW": 348.0}, {"member": "RuCl4", "note": "RuCl3 (which is assumed to be as volatile as RuI3) leaves as fast as its vapour pressure in the model allows at 400 to 575 °C in rev-vdW-DF2; 350 to 600 °C in r²SCAN+rVV10; 425 to 625 °C in optB88-vdW. That rate is an upper bound, and the pressure can be several powers of ten off, so any etching, onset or end of growth there is unsure. Each functional takes free RuCl4 at its own lowest spin, with 0 unpaired electrons in rev-vdW-DF2, but 4 in r²SCAN+rVV10. On the face they all began from rev-vdW-DF2's spin, so one that favours another may bind it too weakly, by up to several tenths of an eV.", "rev-vdW-DF2": 498.0, "r²SCAN+rVV10": 573.0, "optB88-vdW": 498.0}, {"member": "RuCp2", "note": "No temperature can be given in rev-vdW-DF2, r²SCAN+rVV10, optB88-vdW and RPBE. The precursor's carbon has no sink in the model's main runs, so any that stays shuts the face, and limits the growth by assumption. A lack of deposition by the precursor alone, or a window's upper end, is therefore no sign that it's stable. In the other limit, if its carbon can also become graphite with no barrier, which may be too easy, the precursor alone first goes on depositing at 375 °C in rev-vdW-DF2. Only bare C atoms and chains become graphite, so any other fragments can jam the face, and delay that by over 100 K."}, {"member": "RuF5", "note": "None up to 923 K in rev-vdW-DF2, r²SCAN+rVV10, optB88-vdW and RPBE. RuF4 (which is assumed to be as volatile as RhF4) leaves as fast as its vapour pressure in the model allows at 150 °C in optB88-vdW. That rate is an upper bound, and the pressure can be several powers of ten off, so any etching, onset or end of growth there is unsure."}, {"member": "RuH2(PF3)4", "note": "None up to 923 K in RPBE. Perhaps lower in rev-vdW-DF2, r²SCAN+rVV10 and optB88-vdW."}, {"member": "RuO4", "note": "None up to 923 K in rev-vdW-DF2 and RPBE. RuO3 leaves as fast as its vapour pressure in the model allows at 425 to 650 °C in rev-vdW-DF2; 625 to 650 °C in r²SCAN+rVV10; 450 to 650 °C in optB88-vdW. That rate is an upper bound, and the pressure can be several powers of ten off, so any etching, onset or end of growth there is unsure.", "r²SCAN+rVV10": 823.0, "optB88-vdW": 898.0}, {"member": "RuOF4", "note": "None up to 923 K in rev-vdW-DF2, r²SCAN+rVV10, optB88-vdW and RPBE. That rate is an upper bound, and the pressure can be several powers of ten off, so any etching, onset or end of growth there is unsure."}, {"member": "[RuCl2(CO)3]2", "note": "The precursor's carbon has no sink in the model's main runs, so any that stays shuts the face, and limits the growth by assumption. A lack of deposition by the precursor alone, or a window's upper end, is therefore no sign that it's stable. Only bare C atoms and chains become graphite, so any other fragments can jam the face, and delay that by over 100 K. RuCl3 (which is assumed to be as volatile as RuI3) leaves as fast as its vapour pressure in the model allows at 425 to 475 °C in rev-vdW-DF2; 375 to 550 °C in r²SCAN+rVV10; 425 to 525 °C in optB88-vdW. That rate is an upper bound, and the pressure can be several powers of ten off, so any etching, onset or end of growth there is unsure.", "rev-vdW-DF2": 573.0, "optB88-vdW": 598.0}]}, {"quantity": "the lowest temperature at which one dose of the precursor by itself leaves a C atom a nm² in broken ligands, in K", "methods_and_checks": ["Our own mean-field simulations of thermal ALD on one face of the film, every 25 °C from 50 to 650 °C, with rate constants from plane-wave DFT: rev-vdW-DF2's structures and vibrations, and each functional's single points. Doses are 10 Pa of the precursor for 2 s and 100 Pa of each co-reactant for 10 s. optB88-vdW is close kin to rev-vdW-DF2, and RPBE has no dispersion, which can give a molecule a false barrier to landing. The model has only the film's own surface and buries free carbon only where a quantity says so, so it can miss the decomposition that ends a real window. It assumes that by-products never return, so that an uphill cycle can run, that a dose of Si or B limits itself, and that just one layer of a compound film can react in a cycle, and mixes freely. It also assumes that H and a co-reactant's own species don't crowd the precursor's, though in DFT's layers they do. Many windows rest on that, so a note gives rev-vdW-DF2's value with shared crowding where it differs. Each cycle has its own list of steps, whose choice can change a carbon-bearing precursor's growth hundreds of times, and decide whether there is any. A full layer can jam, since a step's products need their whole size in it, which can give a false lack of growth. Growth counts as the film's where it's near its composition, the precursor doesn't go on depositing with its residues, and no one foreign solid stays favoured, with over one atom a nm² of its foreign elements on the face, through all the doses (in unlimited growth, the precursor's) of the last cycle, or of most of the last ones where they swing. One usually is after some dose, so a real film may be impure. Growth doesn't count as self-limited where a longer dose of the precursor, or of a co-reactant with Al or Zn, was found to raise the deposit steeply, to several layers. All four functionals put every checked deposition from a halide, a carbonyl or RuO4 too far uphill, by about half of its enthalpy's mean size, so a lack of growth, or etching, may be false even where they agree. This model missed our pass mark against published processes (70% of each outcome right, and temperatures within 50 K, better than guessing their median and 75% in order). So did an earlier version, whose cases guided its changes. It ran at its own doses, on flat faces, and is fitted to no case, but wasn't built blind to any. Growth counted, self-limited or not, at any temperature that the paper tried, unless one foreign solid stayed favoured. The figures are rev-vdW-DF2's. Its new cases are too few for a pass. Of 6 processes that grew the metal, it grew it in 3, but all of those are just old cases with one more dose. In 6 that grew an oxide or a nitride, it grew no metal, but nothing else either. For 7 precursors, its temperatures of decomposition were a mean 219 K from the published ones (42% of the absolute temperature; +162 K with its sign), or 120 K (23%; +40 K) if their carbon can become graphite, against 85 K for guessing their median. Many of the published ones are only upper bounds, and one is disputed. On the old cases, which are no test of the changes, it grew the metal in 19 of the 24 that did (RPBE in 4, and rev-vdW-DF2 in 2 if every adsorbate crowds every other), and wrongly in 3 of the 11 that didn't. It was off by 78 K (16%; +58 K) in 18 lowest reported temperatures of growth, against 47 K for guessing, and by 267 K (50%; +255 K) in 8 of decomposition, or 126 K (24%; +37 K) with graphite, against 86 K. Temperatures outside 50 to 650 °C count as those ends, and without graphite 9 of the 15 precursors didn't decompose below 650 °C. Most of the processes that grew the metal burn the ligands of Ru, Rh or Ir, and none confirms the model's growth from a chloride, or of a silicide or an aluminide. The model also missed our pass mark on published processes for Co, Cu, Ni, Pt, W and four nitrides, with no silicide or aluminide among them. They were listed beforehand, but the model was then changed after runs on closely related cycles, and a few weren't calculated. In rev-vdW-DF2 it grew the metal in 13 of 15 that did (7 if every adsorbate crowds every other, and 4 in RPBE), though two of those were only a Cu precursor's own decomposition. The count stayed at 13 until more of nitrogen's steps were added, which made it 14, but that came after these results had been seen, so the gain is no test. It grew the metal in just 2 of 12 more that had been set aside as poorer tests. It grew a conducting nitride in 2 of 10 that did, and only from 450 °C. Of 28 that gave an oxide, another nitride or nothing, it wrongly grew the conductor in 11 (4 with that crowding), and nothing in 14. With O₂ or O₃ as the only co-reactant, all 12 processes of Co, Cu, Ni and W really gave oxides, but it gave the metal in 7. It was off by a mean 122 K (23% of the absolute temperature; +89 K with its sign) in 11 lowest reported temperatures of growth, most of all on the nitrides, against 79 K for guessing their median. In 11 temperatures of decomposition, many only bounds and none on Cu or Ni, it was off by 264 K (51%; +264 K), or 135 K (26%; +84 K) with graphite, against 66 K. Those figures count as 650 °C the 2 that didn't grow below that, and the 7 that didn't decompose (1 with graphite)."], "members": [{"member": "Ru(C2H5)Cp(CO)2", "note": "Perhaps lower in rev-vdW-DF2, r²SCAN+rVV10, optB88-vdW and RPBE. The precursor's carbon has no sink in the model's main runs, so any that stays shuts the face, and limits the growth by assumption. A lack of deposition by the precursor alone, or a window's upper end, is therefore no sign that it's stable. In the other limit, if its carbon can also become graphite with no barrier, which may be too easy, the precursor alone first goes on depositing at 375 °C in rev-vdW-DF2. Only bare C atoms and chains become graphite, so any other fragments can jam the face, and delay that by over 100 K."}, {"member": "Ru(C6H6)(chd)", "note": "None up to 923 K in RPBE. Perhaps lower in rev-vdW-DF2, r²SCAN+rVV10 and optB88-vdW. The precursor's carbon has no sink in the model's main runs, so any that stays shuts the face, and limits the growth by assumption. A lack of deposition by the precursor alone, or a window's upper end, is therefore no sign that it's stable. In the other limit, if its carbon can also become graphite with no barrier, which may be too easy, the precursor alone first goes on depositing at 50 °C in rev-vdW-DF2. Only bare C atoms and chains become graphite, so any other fragments can jam the face, and delay that by over 100 K."}, {"member": "Ru(C6H6)(tmm)", "note": "None up to 923 K in RPBE. Perhaps lower in rev-vdW-DF2, r²SCAN+rVV10 and optB88-vdW. The precursor's carbon has no sink in the model's main runs, so any that stays shuts the face, and limits the growth by assumption. A lack of deposition by the precursor alone, or a window's upper end, is therefore no sign that it's stable. In the other limit, if its carbon can also become graphite with no barrier, which may be too easy, the precursor alone first goes on depositing at 275 °C in rev-vdW-DF2. Only bare C atoms and chains become graphite, so any other fragments can jam the face, and delay that by over 100 K."}, {"member": "Ru(CH2CHCH2)2(cod)", "note": "None up to 923 K in RPBE. Perhaps lower in rev-vdW-DF2, r²SCAN+rVV10 and optB88-vdW. The precursor's carbon has no sink in the model's main runs, so any that stays shuts the face, and limits the growth by assumption. A lack of deposition by the precursor alone, or a window's upper end, is therefore no sign that it's stable. In the other limit, if its carbon can also become graphite with no barrier, which may be too easy, the precursor alone first goes on depositing at 350 °C in rev-vdW-DF2. Only bare C atoms and chains become graphite, so any other fragments can jam the face, and delay that by over 100 K."}, {"member": "Ru(CH2CHCHCH2)(CO)3", "note": "Perhaps lower in rev-vdW-DF2, r²SCAN+rVV10, optB88-vdW and RPBE. As the precursor lands, a ligand already lets go of much of its hold on the metal, so its binding includes that, and its first barriers aren't those of the whole molecule. Whether a search finds such a form is partly chance, and can make similar precursors' binding differ by over 2 eV. The precursor's carbon has no sink in the model's main runs, so any that stays shuts the face, and limits the growth by assumption. A lack of deposition by the precursor alone, or a window's upper end, is therefore no sign that it's stable. Only bare C atoms and chains become graphite, so any other fragments can jam the face, and delay that by over 100 K."}, {"member": "Ru(CH2CHCHCH2)(PhEt)", "note": "Perhaps lower in rev-vdW-DF2, r²SCAN+rVV10, optB88-vdW and RPBE. As the precursor lands, a ligand already lets go of much of its hold on the metal, so its binding includes that, and its first barriers aren't those of the whole molecule. Whether a search finds such a form is partly chance, and can make similar precursors' binding differ by over 2 eV. The precursor's carbon has no sink in the model's main runs, so any that stays shuts the face, and limits the growth by assumption. A lack of deposition by the precursor alone, or a window's upper end, is therefore no sign that it's stable. Only bare C atoms and chains become graphite, so any other fragments can jam the face, and delay that by over 100 K."}, {"member": "Ru(CH3)Cp(CO)2", "note": "Perhaps lower in rev-vdW-DF2, r²SCAN+rVV10, optB88-vdW and RPBE. The precursor's carbon has no sink in the model's main runs, so any that stays shuts the face, and limits the growth by assumption. A lack of deposition by the precursor alone, or a window's upper end, is therefore no sign that it's stable. In the other limit, if its carbon can also become graphite with no barrier, which may be too easy, the precursor alone first goes on depositing at 400 °C in rev-vdW-DF2. Only bare C atoms and chains become graphite, so any other fragments can jam the face, and delay that by over 100 K."}, {"member": "Ru(CO)5", "note": "None up to 923 K in RPBE. The precursor's carbon has no sink in the model's main runs, so any that stays shuts the face, and limits the growth by assumption. A lack of deposition by the precursor alone, or a window's upper end, is therefore no sign that it's stable. In the other limit, if its carbon can also become graphite with no barrier, which may be too easy, the precursor alone first goes on depositing at 75 °C in rev-vdW-DF2. Only bare C atoms and chains become graphite, so any other fragments can jam the face, and delay that by over 100 K.", "rev-vdW-DF2": 848.0, "r²SCAN+rVV10": 898.0, "optB88-vdW": 848.0}, {"member": "Ru(EtCp)(dmpd)", "note": "None up to 923 K in RPBE. Perhaps lower in rev-vdW-DF2, r²SCAN+rVV10 and optB88-vdW. The precursor's carbon has no sink in the model's main runs, so any that stays shuts the face, and limits the growth by assumption. A lack of deposition by the precursor alone, or a window's upper end, is therefore no sign that it's stable. Only bare C atoms and chains become graphite, so any other fragments can jam the face, and delay that by over 100 K."}, {"member": "Ru(EtCp)2", "note": "None up to 923 K in RPBE. Perhaps lower in rev-vdW-DF2, r²SCAN+rVV10 and optB88-vdW. The precursor's carbon has no sink in the model's main runs, so any that stays shuts the face, and limits the growth by assumption. A lack of deposition by the precursor alone, or a window's upper end, is therefore no sign that it's stable. Only bare C atoms and chains become graphite, so any other fragments can jam the face, and delay that by over 100 K."}, {"member": "Ru(Me-amd)2(CO)2", "note": "Perhaps lower in rev-vdW-DF2, r²SCAN+rVV10, optB88-vdW and RPBE. As the precursor lands, a ligand already lets go of much of its hold on the metal, so its binding includes that, and its first barriers aren't those of the whole molecule. Whether a search finds such a form is partly chance, and can make similar precursors' binding differ by over 2 eV. The precursor's carbon has no sink in the model's main runs, so any that stays shuts the face, and limits the growth by assumption. A lack of deposition by the precursor alone, or a window's upper end, is therefore no sign that it's stable. Only bare C atoms and chains become graphite, so any other fragments can jam the face, and delay that by over 100 K."}, {"member": "Ru(MeCp)2", "note": "None up to 923 K in RPBE. Perhaps lower in rev-vdW-DF2, r²SCAN+rVV10 and optB88-vdW. The precursor's carbon has no sink in the model's main runs, so any that stays shuts the face, and limits the growth by assumption. A lack of deposition by the precursor alone, or a window's upper end, is therefore no sign that it's stable. In the other limit, if its carbon can also become graphite with no barrier, which may be too easy, the precursor alone first goes on depositing at 375 °C in rev-vdW-DF2. Only bare C atoms and chains become graphite, so any other fragments can jam the face, and delay that by over 100 K."}, {"member": "Ru(PhEt)(chd)", "note": "None up to 923 K in RPBE. Perhaps lower in rev-vdW-DF2, r²SCAN+rVV10 and optB88-vdW. The precursor's carbon has no sink in the model's main runs, so any that stays shuts the face, and limits the growth by assumption. A lack of deposition by the precursor alone, or a window's upper end, is therefore no sign that it's stable. Only bare C atoms and chains become graphite, so any other fragments can jam the face, and delay that by over 100 K."}, {"member": "Ru(acac)2(CO)2", "note": "None up to 923 K in RPBE. Perhaps lower in rev-vdW-DF2, r²SCAN+rVV10 and optB88-vdW. The precursor's carbon has no sink in the model's main runs, so any that stays shuts the face, and limits the growth by assumption. A lack of deposition by the precursor alone, or a window's upper end, is therefore no sign that it's stable. Only bare C atoms and chains become graphite, so any other fragments can jam the face, and delay that by over 100 K."}, {"member": "Ru(acac)3", "note": "None up to 923 K in RPBE. Perhaps lower in rev-vdW-DF2, r²SCAN+rVV10 and optB88-vdW. The precursor's carbon has no sink in the model's main runs, so any that stays shuts the face, and limits the growth by assumption. A lack of deposition by the precursor alone, or a window's upper end, is therefore no sign that it's stable. Only bare C atoms and chains become graphite, so any other fragments can jam the face, and delay that by over 100 K."}, {"member": "Ru(chd)(CO)3", "note": "The precursor's carbon has no sink in the model's main runs, so any that stays shuts the face, and limits the growth by assumption. A lack of deposition by the precursor alone, or a window's upper end, is therefore no sign that it's stable. In the other limit, if its carbon can also become graphite with no barrier, which may be too easy, the precursor alone first goes on depositing at 100 °C in rev-vdW-DF2. Only bare C atoms and chains become graphite, so any other fragments can jam the face, and delay that by over 100 K.", "rev-vdW-DF2": 598.0, "optB88-vdW": 573.0}, {"member": "Ru(cod)(CO)3", "note": "Perhaps lower in rev-vdW-DF2, r²SCAN+rVV10, optB88-vdW and RPBE. The precursor's carbon has no sink in the model's main runs, so any that stays shuts the face, and limits the growth by assumption. A lack of deposition by the precursor alone, or a window's upper end, is therefore no sign that it's stable. In the other limit, if its carbon can also become graphite with no barrier, which may be too easy, the precursor alone first goes on depositing at 325 °C in rev-vdW-DF2. Only bare C atoms and chains become graphite, so any other fragments can jam the face, and delay that by over 100 K."}, {"member": "Ru(cymene)(chd)", "note": "None up to 923 K in RPBE. Perhaps lower in rev-vdW-DF2, r²SCAN+rVV10 and optB88-vdW. The precursor's carbon has no sink in the model's main runs, so any that stays shuts the face, and limits the growth by assumption. A lack of deposition by the precursor alone, or a window's upper end, is therefore no sign that it's stable. Only bare C atoms and chains become graphite, so any other fragments can jam the face, and delay that by over 100 K."}, {"member": "Ru(cymene)(tmm)", "note": "None up to 923 K in RPBE. Perhaps lower in rev-vdW-DF2, r²SCAN+rVV10 and optB88-vdW. The precursor's carbon has no sink in the model's main runs, so any that stays shuts the face, and limits the growth by assumption. A lack of deposition by the precursor alone, or a window's upper end, is therefore no sign that it's stable. Only bare C atoms and chains become graphite, so any other fragments can jam the face, and delay that by over 100 K."}, {"member": "Ru(dmbd)(CO)3", "note": "Perhaps lower in rev-vdW-DF2, r²SCAN+rVV10, optB88-vdW and RPBE. The precursor's carbon has no sink in the model's main runs, so any that stays shuts the face, and limits the growth by assumption. A lack of deposition by the precursor alone, or a window's upper end, is therefore no sign that it's stable. In the other limit, if its carbon can also become graphite with no barrier, which may be too easy, the precursor alone first goes on depositing at 275 °C in rev-vdW-DF2. Only bare C atoms and chains become graphite, so any other fragments can jam the face, and delay that by over 100 K."}, {"member": "Ru(dmpd)2", "note": "None up to 923 K in RPBE. Perhaps lower in rev-vdW-DF2, r²SCAN+rVV10 and optB88-vdW. The precursor's carbon has no sink in the model's main runs, so any that stays shuts the face, and limits the growth by assumption. A lack of deposition by the precursor alone, or a window's upper end, is therefore no sign that it's stable. Only bare C atoms and chains become graphite, so any other fragments can jam the face, and delay that by over 100 K."}, {"member": "Ru(hfac)2(CO)2", "note": "None up to 923 K in RPBE. Perhaps lower in optB88-vdW. The precursor's carbon has no sink in the model's main runs, so any that stays shuts the face, and limits the growth by assumption. A lack of deposition by the precursor alone, or a window's upper end, is therefore no sign that it's stable. In the other limit, if its carbon can also become graphite with no barrier, which may be too easy, the precursor alone still stops up to 650 °C in rev-vdW-DF2. Other residues, or fragments that don't reach bare C, can still shut the face, so that is no sign of stability either.", "rev-vdW-DF2": 348.0}, {"member": "Ru(tmm)(CO)3", "note": "Perhaps lower in rev-vdW-DF2, r²SCAN+rVV10, optB88-vdW and RPBE. The precursor's carbon has no sink in the model's main runs, so any that stays shuts the face, and limits the growth by assumption. A lack of deposition by the precursor alone, or a window's upper end, is therefore no sign that it's stable. Only bare C atoms and chains become graphite, so any other fragments can jam the face, and delay that by over 100 K."}, {"member": "Ru3(CO)12", "note": "None up to 923 K in RPBE. The precursor's carbon has no sink in the model's main runs, so any that stays shuts the face, and limits the growth by assumption. A lack of deposition by the precursor alone, or a window's upper end, is therefore no sign that it's stable. In the other limit, if its carbon can also become graphite with no barrier, which may be too easy, the precursor alone first goes on depositing at 100 °C in rev-vdW-DF2. Only bare C atoms and chains become graphite, so any other fragments can jam the face, and delay that by over 100 K.", "rev-vdW-DF2": 848.0, "r²SCAN+rVV10": 898.0, "optB88-vdW": 848.0}, {"member": "RuCp2", "note": "None up to 923 K in RPBE. Perhaps lower in rev-vdW-DF2, r²SCAN+rVV10 and optB88-vdW. The precursor's carbon has no sink in the model's main runs, so any that stays shuts the face, and limits the growth by assumption. A lack of deposition by the precursor alone, or a window's upper end, is therefore no sign that it's stable. In the other limit, if its carbon can also become graphite with no barrier, which may be too easy, the precursor alone first goes on depositing at 375 °C in rev-vdW-DF2. Only bare C atoms and chains become graphite, so any other fragments can jam the face, and delay that by over 100 K."}, {"member": "[RuCl2(CO)3]2", "note": "None up to 923 K in rev-vdW-DF2, r²SCAN+rVV10, optB88-vdW and RPBE. The precursor's carbon has no sink in the model's main runs, so any that stays shuts the face, and limits the growth by assumption. A lack of deposition by the precursor alone, or a window's upper end, is therefore no sign that it's stable. Only bare C atoms and chains become graphite, so any other fragments can jam the face, and delay that by over 100 K. RuCl3 (which is assumed to be as volatile as RuI3) leaves as fast as its vapour pressure in the model allows at 425 to 475 °C in rev-vdW-DF2; 375 to 550 °C in r²SCAN+rVV10; 425 to 525 °C in optB88-vdW. That rate is an upper bound, and the pressure can be several powers of ten off, so any etching, onset or end of growth there is unsure."}]}, {"quantity": "the lowest temperature at which the precursor by itself goes on depositing if its carbon can also become graphite with no barrier, in K", "methods_and_checks": ["Our own mean-field simulations of thermal ALD on one face of the film, every 25 °C from 50 to 650 °C, with rate constants from plane-wave DFT: rev-vdW-DF2's structures and vibrations, and each functional's single points. Doses are 10 Pa of the precursor for 2 s and 100 Pa of each co-reactant for 10 s. optB88-vdW is close kin to rev-vdW-DF2, and RPBE has no dispersion, which can give a molecule a false barrier to landing. The model has only the film's own surface and buries free carbon only where a quantity says so, so it can miss the decomposition that ends a real window. It assumes that by-products never return, so that an uphill cycle can run, that a dose of Si or B limits itself, and that just one layer of a compound film can react in a cycle, and mixes freely. It also assumes that H and a co-reactant's own species don't crowd the precursor's, though in DFT's layers they do. Many windows rest on that, so a note gives rev-vdW-DF2's value with shared crowding where it differs. Each cycle has its own list of steps, whose choice can change a carbon-bearing precursor's growth hundreds of times, and decide whether there is any. A full layer can jam, since a step's products need their whole size in it, which can give a false lack of growth. Growth counts as the film's where it's near its composition, the precursor doesn't go on depositing with its residues, and no one foreign solid stays favoured, with over one atom a nm² of its foreign elements on the face, through all the doses (in unlimited growth, the precursor's) of the last cycle, or of most of the last ones where they swing. One usually is after some dose, so a real film may be impure. Growth doesn't count as self-limited where a longer dose of the precursor, or of a co-reactant with Al or Zn, was found to raise the deposit steeply, to several layers. All four functionals put every checked deposition from a halide, a carbonyl or RuO4 too far uphill, by about half of its enthalpy's mean size, so a lack of growth, or etching, may be false even where they agree. This model missed our pass mark against published processes (70% of each outcome right, and temperatures within 50 K, better than guessing their median and 75% in order). So did an earlier version, whose cases guided its changes. It ran at its own doses, on flat faces, and is fitted to no case, but wasn't built blind to any. Growth counted, self-limited or not, at any temperature that the paper tried, unless one foreign solid stayed favoured. The figures are rev-vdW-DF2's. Its new cases are too few for a pass. Of 6 processes that grew the metal, it grew it in 3, but all of those are just old cases with one more dose. In 6 that grew an oxide or a nitride, it grew no metal, but nothing else either. For 7 precursors, its temperatures of decomposition were a mean 219 K from the published ones (42% of the absolute temperature; +162 K with its sign), or 120 K (23%; +40 K) if their carbon can become graphite, against 85 K for guessing their median. Many of the published ones are only upper bounds, and one is disputed. On the old cases, which are no test of the changes, it grew the metal in 19 of the 24 that did (RPBE in 4, and rev-vdW-DF2 in 2 if every adsorbate crowds every other), and wrongly in 3 of the 11 that didn't. It was off by 78 K (16%; +58 K) in 18 lowest reported temperatures of growth, against 47 K for guessing, and by 267 K (50%; +255 K) in 8 of decomposition, or 126 K (24%; +37 K) with graphite, against 86 K. Temperatures outside 50 to 650 °C count as those ends, and without graphite 9 of the 15 precursors didn't decompose below 650 °C. Most of the processes that grew the metal burn the ligands of Ru, Rh or Ir, and none confirms the model's growth from a chloride, or of a silicide or an aluminide. The model also missed our pass mark on published processes for Co, Cu, Ni, Pt, W and four nitrides, with no silicide or aluminide among them. They were listed beforehand, but the model was then changed after runs on closely related cycles, and a few weren't calculated. In rev-vdW-DF2 it grew the metal in 13 of 15 that did (7 if every adsorbate crowds every other, and 4 in RPBE), though two of those were only a Cu precursor's own decomposition. The count stayed at 13 until more of nitrogen's steps were added, which made it 14, but that came after these results had been seen, so the gain is no test. It grew the metal in just 2 of 12 more that had been set aside as poorer tests. It grew a conducting nitride in 2 of 10 that did, and only from 450 °C. Of 28 that gave an oxide, another nitride or nothing, it wrongly grew the conductor in 11 (4 with that crowding), and nothing in 14. With O₂ or O₃ as the only co-reactant, all 12 processes of Co, Cu, Ni and W really gave oxides, but it gave the metal in 7. It was off by a mean 122 K (23% of the absolute temperature; +89 K with its sign) in 11 lowest reported temperatures of growth, most of all on the nitrides, against 79 K for guessing their median. In 11 temperatures of decomposition, many only bounds and none on Cu or Ni, it was off by 264 K (51%; +264 K), or 135 K (26%; +84 K) with graphite, against 66 K. Those figures count as 650 °C the 2 that didn't grow below that, and the 7 that didn't decompose (1 with graphite)."], "members": [{"member": "Ru(C2H5)Cp(CO)2", "note": "The precursor's carbon has no sink in the model's main runs, so any that stays shuts the face, and limits the growth by assumption. A lack of deposition by the precursor alone, or a window's upper end, is therefore no sign that it's stable. In the other limit, if its carbon can also become graphite with no barrier, which may be too easy, the precursor alone first goes on depositing at 375 °C in rev-vdW-DF2. Only bare C atoms and chains become graphite, so any other fragments can jam the face, and delay that by over 100 K.", "rev-vdW-DF2": 648.0, "r²SCAN+rVV10": 673.0, "RPBE": 573.0}, {"member": "Ru(C6H6)(chd)", "note": "No temperature can be given in RPBE. Perhaps lower in rev-vdW-DF2, r²SCAN+rVV10 and optB88-vdW. The precursor's carbon has no sink in the model's main runs, so any that stays shuts the face, and limits the growth by assumption. A lack of deposition by the precursor alone, or a window's upper end, is therefore no sign that it's stable. In the other limit, if its carbon can also become graphite with no barrier, which may be too easy, the precursor alone first goes on depositing at 50 °C in rev-vdW-DF2. Only bare C atoms and chains become graphite, so any other fragments can jam the face, and delay that by over 100 K."}, {"member": "Ru(C6H6)(tmm)", "note": "No temperature can be given in RPBE. The precursor's carbon has no sink in the model's main runs, so any that stays shuts the face, and limits the growth by assumption. A lack of deposition by the precursor alone, or a window's upper end, is therefore no sign that it's stable. In the other limit, if its carbon can also become graphite with no barrier, which may be too easy, the precursor alone first goes on depositing at 275 °C in rev-vdW-DF2. Only bare C atoms and chains become graphite, so any other fragments can jam the face, and delay that by over 100 K.", "rev-vdW-DF2": 548.0, "r²SCAN+rVV10": 523.0, "optB88-vdW": 548.0}, {"member": "Ru(CH2CHCH2)2(cod)", "note": "No temperature can be given in RPBE. The precursor's carbon has no sink in the model's main runs, so any that stays shuts the face, and limits the growth by assumption. A lack of deposition by the precursor alone, or a window's upper end, is therefore no sign that it's stable. In the other limit, if its carbon can also become graphite with no barrier, which may be too easy, the precursor alone first goes on depositing at 350 °C in rev-vdW-DF2. Only bare C atoms and chains become graphite, so any other fragments can jam the face, and delay that by over 100 K.", "r²SCAN+rVV10": 648.0, "optB88-vdW": 598.0}, {"member": "Ru(CH2CHCHCH2)(CO)3", "note": "As the precursor lands, a ligand already lets go of much of its hold on the metal, so its binding includes that, and its first barriers aren't those of the whole molecule. Whether a search finds such a form is partly chance, and can make similar precursors' binding differ by over 2 eV. The precursor's carbon has no sink in the model's main runs, so any that stays shuts the face, and limits the growth by assumption. A lack of deposition by the precursor alone, or a window's upper end, is therefore no sign that it's stable. Only bare C atoms and chains become graphite, so any other fragments can jam the face, and delay that by over 100 K.", "rev-vdW-DF2": 523.0, "r²SCAN+rVV10": 523.0, "optB88-vdW": 523.0, "RPBE": 448.0}, {"member": "Ru(CH2CHCHCH2)(PhEt)", "note": "As the precursor lands, a ligand already lets go of much of its hold on the metal, so its binding includes that, and its first barriers aren't those of the whole molecule. Whether a search finds such a form is partly chance, and can make similar precursors' binding differ by over 2 eV. The precursor's carbon has no sink in the model's main runs, so any that stays shuts the face, and limits the growth by assumption. A lack of deposition by the precursor alone, or a window's upper end, is therefore no sign that it's stable. Only bare C atoms and chains become graphite, so any other fragments can jam the face, and delay that by over 100 K.", "rev-vdW-DF2": 473.0, "r²SCAN+rVV10": 498.0, "optB88-vdW": 523.0, "RPBE": 448.0}, {"member": "Ru(CH3)Cp(CO)2", "note": "With shared crowding, 648 K. The precursor's carbon has no sink in the model's main runs, so any that stays shuts the face, and limits the growth by assumption. A lack of deposition by the precursor alone, or a window's upper end, is therefore no sign that it's stable. In the other limit, if its carbon can also become graphite with no barrier, which may be too easy, the precursor alone first goes on depositing at 400 °C in rev-vdW-DF2. Only bare C atoms and chains become graphite, so any other fragments can jam the face, and delay that by over 100 K.", "rev-vdW-DF2": 673.0, "r²SCAN+rVV10": 723.0, "optB88-vdW": 673.0, "RPBE": 573.0}, {"member": "Ru(CO)5", "note": "Perhaps lower in optB88-vdW and RPBE. The precursor's carbon has no sink in the model's main runs, so any that stays shuts the face, and limits the growth by assumption. A lack of deposition by the precursor alone, or a window's upper end, is therefore no sign that it's stable. In the other limit, if its carbon can also become graphite with no barrier, which may be too easy, the precursor alone first goes on depositing at 75 °C in rev-vdW-DF2. Only bare C atoms and chains become graphite, so any other fragments can jam the face, and delay that by over 100 K.", "rev-vdW-DF2": 348.0, "r²SCAN+rVV10": 398.0}, {"member": "Ru(EtCp)(dmpd)", "note": "No temperature can be given in RPBE. The precursor's carbon has no sink in the model's main runs, so any that stays shuts the face, and limits the growth by assumption. A lack of deposition by the precursor alone, or a window's upper end, is therefore no sign that it's stable. Only bare C atoms and chains become graphite, so any other fragments can jam the face, and delay that by over 100 K.", "rev-vdW-DF2": 523.0, "r²SCAN+rVV10": 548.0, "optB88-vdW": 523.0}, {"member": "Ru(EtCp)2", "note": "No temperature can be given in RPBE. With shared crowding, 548 K. The precursor's carbon has no sink in the model's main runs, so any that stays shuts the face, and limits the growth by assumption. A lack of deposition by the precursor alone, or a window's upper end, is therefore no sign that it's stable. Only bare C atoms and chains become graphite, so any other fragments can jam the face, and delay that by over 100 K.", "rev-vdW-DF2": 523.0, "r²SCAN+rVV10": 523.0, "optB88-vdW": 523.0}, {"member": "Ru(Me-amd)2(CO)2", "note": "No temperature can be given in RPBE. As the precursor lands, a ligand already lets go of much of its hold on the metal, so its binding includes that, and its first barriers aren't those of the whole molecule. Whether a search finds such a form is partly chance, and can make similar precursors' binding differ by over 2 eV. The precursor's carbon has no sink in the model's main runs, so any that stays shuts the face, and limits the growth by assumption. A lack of deposition by the precursor alone, or a window's upper end, is therefore no sign that it's stable. Only bare C atoms and chains become graphite, so any other fragments can jam the face, and delay that by over 100 K.", "rev-vdW-DF2": 448.0, "r²SCAN+rVV10": 473.0, "optB88-vdW": 448.0}, {"member": "Ru(MeCp)2", "note": "No temperature can be given in RPBE. The precursor's carbon has no sink in the model's main runs, so any that stays shuts the face, and limits the growth by assumption. A lack of deposition by the precursor alone, or a window's upper end, is therefore no sign that it's stable. In the other limit, if its carbon can also become graphite with no barrier, which may be too easy, the precursor alone first goes on depositing at 375 °C in rev-vdW-DF2. Only bare C atoms and chains become graphite, so any other fragments can jam the face, and delay that by over 100 K.", "rev-vdW-DF2": 648.0, "optB88-vdW": 648.0}, {"member": "Ru(PhEt)(chd)", "note": "No temperature can be given in RPBE. With shared crowding, 523 K. The precursor's carbon has no sink in the model's main runs, so any that stays shuts the face, and limits the growth by assumption. A lack of deposition by the precursor alone, or a window's upper end, is therefore no sign that it's stable. Only bare C atoms and chains become graphite, so any other fragments can jam the face, and delay that by over 100 K.", "rev-vdW-DF2": 498.0, "r²SCAN+rVV10": 548.0, "optB88-vdW": 498.0}, {"member": "Ru(acac)2(CO)2", "note": "No temperature can be given in RPBE. The precursor's carbon has no sink in the model's main runs, so any that stays shuts the face, and limits the growth by assumption. A lack of deposition by the precursor alone, or a window's upper end, is therefore no sign that it's stable. Only bare C atoms and chains become graphite, so any other fragments can jam the face, and delay that by over 100 K.", "rev-vdW-DF2": 448.0, "r²SCAN+rVV10": 473.0, "optB88-vdW": 423.0}, {"member": "Ru(acac)3", "note": "No temperature can be given in RPBE. The precursor's carbon has no sink in the model's main runs, so any that stays shuts the face, and limits the growth by assumption. A lack of deposition by the precursor alone, or a window's upper end, is therefore no sign that it's stable. Only bare C atoms and chains become graphite, so any other fragments can jam the face, and delay that by over 100 K.", "rev-vdW-DF2": 448.0, "r²SCAN+rVV10": 498.0, "optB88-vdW": 448.0}, {"member": "Ru(chd)(CO)3", "note": "The precursor's carbon has no sink in the model's main runs, so any that stays shuts the face, and limits the growth by assumption. A lack of deposition by the precursor alone, or a window's upper end, is therefore no sign that it's stable. In the other limit, if its carbon can also become graphite with no barrier, which may be too easy, the precursor alone first goes on depositing at 100 °C in rev-vdW-DF2. Only bare C atoms and chains become graphite, so any other fragments can jam the face, and delay that by over 100 K.", "optB88-vdW": 348.0}, {"member": "Ru(cod)(CO)3", "note": "The precursor's carbon has no sink in the model's main runs, so any that stays shuts the face, and limits the growth by assumption. A lack of deposition by the precursor alone, or a window's upper end, is therefore no sign that it's stable. In the other limit, if its carbon can also become graphite with no barrier, which may be too easy, the precursor alone first goes on depositing at 325 °C in rev-vdW-DF2. Only bare C atoms and chains become graphite, so any other fragments can jam the face, and delay that by over 100 K.", "rev-vdW-DF2": 598.0, "optB88-vdW": 673.0}, {"member": "Ru(cymene)(chd)", "note": "No temperature can be given in RPBE. The precursor's carbon has no sink in the model's main runs, so any that stays shuts the face, and limits the growth by assumption. A lack of deposition by the precursor alone, or a window's upper end, is therefore no sign that it's stable. Only bare C atoms and chains become graphite, so any other fragments can jam the face, and delay that by over 100 K.", "rev-vdW-DF2": 523.0, "r²SCAN+rVV10": 573.0, "optB88-vdW": 498.0}, {"member": "Ru(cymene)(tmm)", "note": "No temperature can be given in RPBE. The precursor's carbon has no sink in the model's main runs, so any that stays shuts the face, and limits the growth by assumption. A lack of deposition by the precursor alone, or a window's upper end, is therefore no sign that it's stable. Only bare C atoms and chains become graphite, so any other fragments can jam the face, and delay that by over 100 K.", "rev-vdW-DF2": 523.0, "r²SCAN+rVV10": 573.0, "optB88-vdW": 523.0}, {"member": "Ru(dmbd)(CO)3", "note": "With shared crowding, 573 K. The precursor's carbon has no sink in the model's main runs, so any that stays shuts the face, and limits the growth by assumption. A lack of deposition by the precursor alone, or a window's upper end, is therefore no sign that it's stable. In the other limit, if its carbon can also become graphite with no barrier, which may be too easy, the precursor alone first goes on depositing at 275 °C in rev-vdW-DF2. Only bare C atoms and chains become graphite, so any other fragments can jam the face, and delay that by over 100 K.", "rev-vdW-DF2": 548.0, "r²SCAN+rVV10": 548.0, "optB88-vdW": 548.0, "RPBE": 473.0}, {"member": "Ru(dmpd)2", "note": "No temperature can be given in RPBE. The precursor's carbon has no sink in the model's main runs, so any that stays shuts the face, and limits the growth by assumption. A lack of deposition by the precursor alone, or a window's upper end, is therefore no sign that it's stable. Only bare C atoms and chains become graphite, so any other fragments can jam the face, and delay that by over 100 K.", "rev-vdW-DF2": 473.0, "r²SCAN+rVV10": 498.0, "optB88-vdW": 473.0}, {"member": "Ru(hfac)2(CO)2", "note": "No temperature can be given in rev-vdW-DF2, r²SCAN+rVV10, optB88-vdW and RPBE. The precursor's carbon has no sink in the model's main runs, so any that stays shuts the face, and limits the growth by assumption. A lack of deposition by the precursor alone, or a window's upper end, is therefore no sign that it's stable. In the other limit, if its carbon can also become graphite with no barrier, which may be too easy, the precursor alone still stops up to 650 °C in rev-vdW-DF2. Other residues, or fragments that don't reach bare C, can still shut the face, so that is no sign of stability either."}, {"member": "Ru(tmm)(CO)3", "note": "The precursor's carbon has no sink in the model's main runs, so any that stays shuts the face, and limits the growth by assumption. A lack of deposition by the precursor alone, or a window's upper end, is therefore no sign that it's stable. Only bare C atoms and chains become graphite, so any other fragments can jam the face, and delay that by over 100 K.", "rev-vdW-DF2": 573.0, "r²SCAN+rVV10": 598.0, "optB88-vdW": 573.0, "RPBE": 473.0}, {"member": "Ru3(CO)12", "note": "Perhaps lower in RPBE. The precursor's carbon has no sink in the model's main runs, so any that stays shuts the face, and limits the growth by assumption. A lack of deposition by the precursor alone, or a window's upper end, is therefore no sign that it's stable. In the other limit, if its carbon can also become graphite with no barrier, which may be too easy, the precursor alone first goes on depositing at 100 °C in rev-vdW-DF2. Only bare C atoms and chains become graphite, so any other fragments can jam the face, and delay that by over 100 K.", "r²SCAN+rVV10": 398.0, "optB88-vdW": 348.0}, {"member": "RuCp2", "note": "No temperature can be given in RPBE. The precursor's carbon has no sink in the model's main runs, so any that stays shuts the face, and limits the growth by assumption. A lack of deposition by the precursor alone, or a window's upper end, is therefore no sign that it's stable. In the other limit, if its carbon can also become graphite with no barrier, which may be too easy, the precursor alone first goes on depositing at 375 °C in rev-vdW-DF2. Only bare C atoms and chains become graphite, so any other fragments can jam the face, and delay that by over 100 K.", "rev-vdW-DF2": 648.0, "r²SCAN+rVV10": 673.0}, {"member": "[RuCl2(CO)3]2", "note": "The precursor's carbon has no sink in the model's main runs, so any that stays shuts the face, and limits the growth by assumption. A lack of deposition by the precursor alone, or a window's upper end, is therefore no sign that it's stable. Only bare C atoms and chains become graphite, so any other fragments can jam the face, and delay that by over 100 K. RuCl3 (which is assumed to be as volatile as RuI3) leaves as fast as its vapour pressure in the model allows at 425 to 475 °C in rev-vdW-DF2; 375 to 550 °C in r²SCAN+rVV10; 425 to 525 °C in optB88-vdW. That rate is an upper bound, and the pressure can be several powers of ten off, so any etching, onset or end of growth there is unsure.", "rev-vdW-DF2": 573.0, "optB88-vdW": 598.0}]}, {"quantity": "the width of the film's window of self-limited growth up to 400 °C, in K (25 for each temperature in it)", "methods_and_checks": ["Our own mean-field simulations of thermal ALD on one face of the film, every 25 °C from 50 to 650 °C, with rate constants from plane-wave DFT: rev-vdW-DF2's structures and vibrations, and each functional's single points. Doses are 10 Pa of the precursor for 2 s and 100 Pa of each co-reactant for 10 s. optB88-vdW is close kin to rev-vdW-DF2, and RPBE has no dispersion, which can give a molecule a false barrier to landing. The model has only the film's own surface and buries free carbon only where a quantity says so, so it can miss the decomposition that ends a real window. It assumes that by-products never return, so that an uphill cycle can run, that a dose of Si or B limits itself, and that just one layer of a compound film can react in a cycle, and mixes freely. It also assumes that H and a co-reactant's own species don't crowd the precursor's, though in DFT's layers they do. Many windows rest on that, so a note gives rev-vdW-DF2's value with shared crowding where it differs. Each cycle has its own list of steps, whose choice can change a carbon-bearing precursor's growth hundreds of times, and decide whether there is any. A full layer can jam, since a step's products need their whole size in it, which can give a false lack of growth. Growth counts as the film's where it's near its composition, the precursor doesn't go on depositing with its residues, and no one foreign solid stays favoured, with over one atom a nm² of its foreign elements on the face, through all the doses (in unlimited growth, the precursor's) of the last cycle, or of most of the last ones where they swing. One usually is after some dose, so a real film may be impure. Growth doesn't count as self-limited where a longer dose of the precursor, or of a co-reactant with Al or Zn, was found to raise the deposit steeply, to several layers. All four functionals put every checked deposition from a halide, a carbonyl or RuO4 too far uphill, by about half of its enthalpy's mean size, so a lack of growth, or etching, may be false even where they agree. This model missed our pass mark against published processes (70% of each outcome right, and temperatures within 50 K, better than guessing their median and 75% in order). So did an earlier version, whose cases guided its changes. It ran at its own doses, on flat faces, and is fitted to no case, but wasn't built blind to any. Growth counted, self-limited or not, at any temperature that the paper tried, unless one foreign solid stayed favoured. The figures are rev-vdW-DF2's. Its new cases are too few for a pass. Of 6 processes that grew the metal, it grew it in 3, but all of those are just old cases with one more dose. In 6 that grew an oxide or a nitride, it grew no metal, but nothing else either. For 7 precursors, its temperatures of decomposition were a mean 219 K from the published ones (42% of the absolute temperature; +162 K with its sign), or 120 K (23%; +40 K) if their carbon can become graphite, against 85 K for guessing their median. Many of the published ones are only upper bounds, and one is disputed. On the old cases, which are no test of the changes, it grew the metal in 19 of the 24 that did (RPBE in 4, and rev-vdW-DF2 in 2 if every adsorbate crowds every other), and wrongly in 3 of the 11 that didn't. It was off by 78 K (16%; +58 K) in 18 lowest reported temperatures of growth, against 47 K for guessing, and by 267 K (50%; +255 K) in 8 of decomposition, or 126 K (24%; +37 K) with graphite, against 86 K. Temperatures outside 50 to 650 °C count as those ends, and without graphite 9 of the 15 precursors didn't decompose below 650 °C. Most of the processes that grew the metal burn the ligands of Ru, Rh or Ir, and none confirms the model's growth from a chloride, or of a silicide or an aluminide. The model also missed our pass mark on published processes for Co, Cu, Ni, Pt, W and four nitrides, with no silicide or aluminide among them. They were listed beforehand, but the model was then changed after runs on closely related cycles, and a few weren't calculated. In rev-vdW-DF2 it grew the metal in 13 of 15 that did (7 if every adsorbate crowds every other, and 4 in RPBE), though two of those were only a Cu precursor's own decomposition. The count stayed at 13 until more of nitrogen's steps were added, which made it 14, but that came after these results had been seen, so the gain is no test. It grew the metal in just 2 of 12 more that had been set aside as poorer tests. It grew a conducting nitride in 2 of 10 that did, and only from 450 °C. Of 28 that gave an oxide, another nitride or nothing, it wrongly grew the conductor in 11 (4 with that crowding), and nothing in 14. With O₂ or O₃ as the only co-reactant, all 12 processes of Co, Cu, Ni and W really gave oxides, but it gave the metal in 7. It was off by a mean 122 K (23% of the absolute temperature; +89 K with its sign) in 11 lowest reported temperatures of growth, most of all on the nitrides, against 79 K for guessing their median. In 11 temperatures of decomposition, many only bounds and none on Cu or Ni, it was off by 264 K (51%; +264 K), or 135 K (26%; +84 K) with graphite, against 66 K. Those figures count as 650 °C the 2 that didn't grow below that, and the 7 that didn't decompose (1 with graphite)."], "members": [{"member": "Ru(C2H5)Cp(CO)2", "note": "The precursor's carbon has no sink in the model's main runs, so any that stays shuts the face, and limits the growth by assumption. A lack of deposition by the precursor alone, or a window's upper end, is therefore no sign that it's stable. In the other limit, if its carbon can also become graphite with no barrier, which may be too easy, the precursor alone first goes on depositing at 375 °C in rev-vdW-DF2. Only bare C atoms and chains become graphite, so any other fragments can jam the face, and delay that by over 100 K. At 325 °C in rev-vdW-DF2; 350 °C in r²SCAN+rVV10 the cycles don't settle, but swing, and their mean is given. Such swings need the model's uniform layer, and may not be real.", "rev-vdW-DF2": 0.0, "r²SCAN+rVV10": 0.0, "optB88-vdW": 0.0}, {"member": "Ru(C6H6)(chd)", "note": "The precursor's carbon has no sink in the model's main runs, so any that stays shuts the face, and limits the growth by assumption. A lack of deposition by the precursor alone, or a window's upper end, is therefore no sign that it's stable. In the other limit, if its carbon can also become graphite with no barrier, which may be too easy, the precursor alone first goes on depositing at 50 °C in rev-vdW-DF2. Only bare C atoms and chains become graphite, so any other fragments can jam the face, and delay that by over 100 K. Only thresholds tell the two apart, so it may still rise in step with the dose. ", "rev-vdW-DF2": 0.0, "r²SCAN+rVV10": 0.0, "optB88-vdW": 0.0}, {"member": "Ru(C6H6)(tmm)", "note": "The precursor's carbon has no sink in the model's main runs, so any that stays shuts the face, and limits the growth by assumption. A lack of deposition by the precursor alone, or a window's upper end, is therefore no sign that it's stable. In the other limit, if its carbon can also become graphite with no barrier, which may be too easy, the precursor alone first goes on depositing at 275 °C in rev-vdW-DF2. Only bare C atoms and chains become graphite, so any other fragments can jam the face, and delay that by over 100 K.", "rev-vdW-DF2": 0.0, "r²SCAN+rVV10": 100.0, "optB88-vdW": 0.0}, {"member": "Ru(CH2CHCH2)2(cod)", "note": "The precursor's carbon has no sink in the model's main runs, so any that stays shuts the face, and limits the growth by assumption. A lack of deposition by the precursor alone, or a window's upper end, is therefore no sign that it's stable. In the other limit, if its carbon can also become graphite with no barrier, which may be too easy, the precursor alone first goes on depositing at 350 °C in rev-vdW-DF2. Only bare C atoms and chains become graphite, so any other fragments can jam the face, and delay that by over 100 K.", "rev-vdW-DF2": 0.0, "r²SCAN+rVV10": 0.0, "optB88-vdW": 0.0}, {"member": "Ru(CH2CHCHCH2)(CO)3", "note": "As the precursor lands, a ligand already lets go of much of its hold on the metal, so its binding includes that, and its first barriers aren't those of the whole molecule. Whether a search finds such a form is partly chance, and can make similar precursors' binding differ by over 2 eV. The precursor's carbon has no sink in the model's main runs, so any that stays shuts the face, and limits the growth by assumption. A lack of deposition by the precursor alone, or a window's upper end, is therefore no sign that it's stable. Only bare C atoms and chains become graphite, so any other fragments can jam the face, and delay that by over 100 K.", "rev-vdW-DF2": 0.0, "optB88-vdW": 0.0}, {"member": "Ru(CH2CHCHCH2)(PhEt)", "note": "As the precursor lands, a ligand already lets go of much of its hold on the metal, so its binding includes that, and its first barriers aren't those of the whole molecule. Whether a search finds such a form is partly chance, and can make similar precursors' binding differ by over 2 eV. The precursor's carbon has no sink in the model's main runs, so any that stays shuts the face, and limits the growth by assumption. A lack of deposition by the precursor alone, or a window's upper end, is therefore no sign that it's stable. Only bare C atoms and chains become graphite, so any other fragments can jam the face, and delay that by over 100 K.", "rev-vdW-DF2": 0.0, "r²SCAN+rVV10": 25.0, "optB88-vdW": 0.0}, {"member": "Ru(CH3)Cp(CO)2", "note": "The precursor's carbon has no sink in the model's main runs, so any that stays shuts the face, and limits the growth by assumption. A lack of deposition by the precursor alone, or a window's upper end, is therefore no sign that it's stable. In the other limit, if its carbon can also become graphite with no barrier, which may be too easy, the precursor alone first goes on depositing at 400 °C in rev-vdW-DF2. Only bare C atoms and chains become graphite, so any other fragments can jam the face, and delay that by over 100 K. At 375 °C in rev-vdW-DF2; 350 to 375 °C in optB88-vdW the cycles don't settle, but swing, and their mean is given. Such swings need the model's uniform layer, and may not be real.", "rev-vdW-DF2": 0.0, "r²SCAN+rVV10": 0.0, "optB88-vdW": 0.0}, {"member": "Ru(CO)5", "note": "The precursor's carbon has no sink in the model's main runs, so any that stays shuts the face, and limits the growth by assumption. A lack of deposition by the precursor alone, or a window's upper end, is therefore no sign that it's stable. In the other limit, if its carbon can also become graphite with no barrier, which may be too easy, the precursor alone first goes on depositing at 75 °C in rev-vdW-DF2. Only bare C atoms and chains become graphite, so any other fragments can jam the face, and delay that by over 100 K.", "rev-vdW-DF2": 0.0, "r²SCAN+rVV10": 0.0, "optB88-vdW": 0.0}, {"member": "Ru(EtCp)(dmpd)", "note": "The precursor's carbon has no sink in the model's main runs, so any that stays shuts the face, and limits the growth by assumption. A lack of deposition by the precursor alone, or a window's upper end, is therefore no sign that it's stable. Only bare C atoms and chains become graphite, so any other fragments can jam the face, and delay that by over 100 K.", "rev-vdW-DF2": 0.0, "r²SCAN+rVV10": 0.0, "optB88-vdW": 0.0}, {"member": "Ru(EtCp)2", "note": "The precursor's carbon has no sink in the model's main runs, so any that stays shuts the face, and limits the growth by assumption. A lack of deposition by the precursor alone, or a window's upper end, is therefore no sign that it's stable. Only bare C atoms and chains become graphite, so any other fragments can jam the face, and delay that by over 100 K.", "rev-vdW-DF2": 0.0, "r²SCAN+rVV10": 0.0, "optB88-vdW": 0.0}, {"member": "Ru(Me-amd)2(CO)2", "note": "As the precursor lands, a ligand already lets go of much of its hold on the metal, so its binding includes that, and its first barriers aren't those of the whole molecule. Whether a search finds such a form is partly chance, and can make similar precursors' binding differ by over 2 eV. The precursor's carbon has no sink in the model's main runs, so any that stays shuts the face, and limits the growth by assumption. A lack of deposition by the precursor alone, or a window's upper end, is therefore no sign that it's stable. Only bare C atoms and chains become graphite, so any other fragments can jam the face, and delay that by over 100 K.", "rev-vdW-DF2": 0.0, "optB88-vdW": 0.0}, {"member": "Ru(MeCp)2", "note": "The precursor's carbon has no sink in the model's main runs, so any that stays shuts the face, and limits the growth by assumption. A lack of deposition by the precursor alone, or a window's upper end, is therefore no sign that it's stable. In the other limit, if its carbon can also become graphite with no barrier, which may be too easy, the precursor alone first goes on depositing at 375 °C in rev-vdW-DF2. Only bare C atoms and chains become graphite, so any other fragments can jam the face, and delay that by over 100 K.", "rev-vdW-DF2": 0.0, "r²SCAN+rVV10": 0.0, "optB88-vdW": 0.0}, {"member": "Ru(PF3)5", "rev-vdW-DF2": 0.0, "r²SCAN+rVV10": 0.0, "optB88-vdW": 0.0}, {"member": "Ru(PhEt)(chd)", "note": "With shared crowding, 25 K. The precursor's carbon has no sink in the model's main runs, so any that stays shuts the face, and limits the growth by assumption. A lack of deposition by the precursor alone, or a window's upper end, is therefore no sign that it's stable. Only bare C atoms and chains become graphite, so any other fragments can jam the face, and delay that by over 100 K.", "rev-vdW-DF2": 0.0, "r²SCAN+rVV10": 0.0, "optB88-vdW": 0.0}, {"member": "Ru(acac)2(CO)2", "note": "The precursor's carbon has no sink in the model's main runs, so any that stays shuts the face, and limits the growth by assumption. A lack of deposition by the precursor alone, or a window's upper end, is therefore no sign that it's stable. Only bare C atoms and chains become graphite, so any other fragments can jam the face, and delay that by over 100 K.", "rev-vdW-DF2": 0.0, "optB88-vdW": 0.0}, {"member": "Ru(acac)3", "note": "The precursor's carbon has no sink in the model's main runs, so any that stays shuts the face, and limits the growth by assumption. A lack of deposition by the precursor alone, or a window's upper end, is therefore no sign that it's stable. Only bare C atoms and chains become graphite, so any other fragments can jam the face, and delay that by over 100 K.", "rev-vdW-DF2": 0.0, "optB88-vdW": 0.0}, {"member": "Ru(chd)(CO)3", "note": "The precursor's carbon has no sink in the model's main runs, so any that stays shuts the face, and limits the growth by assumption. A lack of deposition by the precursor alone, or a window's upper end, is therefore no sign that it's stable. In the other limit, if its carbon can also become graphite with no barrier, which may be too easy, the precursor alone first goes on depositing at 100 °C in rev-vdW-DF2. Only bare C atoms and chains become graphite, so any other fragments can jam the face, and delay that by over 100 K.", "rev-vdW-DF2": 0.0, "r²SCAN+rVV10": 0.0, "optB88-vdW": 0.0}, {"member": "Ru(cod)(CO)3", "note": "The precursor's carbon has no sink in the model's main runs, so any that stays shuts the face, and limits the growth by assumption. A lack of deposition by the precursor alone, or a window's upper end, is therefore no sign that it's stable. In the other limit, if its carbon can also become graphite with no barrier, which may be too easy, the precursor alone first goes on depositing at 325 °C in rev-vdW-DF2. Only bare C atoms and chains become graphite, so any other fragments can jam the face, and delay that by over 100 K. At 350 °C in r²SCAN+rVV10; 350 °C in optB88-vdW the cycles don't settle, but swing, and their mean is given. Such swings need the model's uniform layer, and may not be real.", "rev-vdW-DF2": 0.0, "r²SCAN+rVV10": 0.0, "optB88-vdW": 0.0}, {"member": "Ru(cymene)(chd)", "note": "The precursor's carbon has no sink in the model's main runs, so any that stays shuts the face, and limits the growth by assumption. A lack of deposition by the precursor alone, or a window's upper end, is therefore no sign that it's stable. Only bare C atoms and chains become graphite, so any other fragments can jam the face, and delay that by over 100 K.", "rev-vdW-DF2": 0.0, "r²SCAN+rVV10": 0.0, "optB88-vdW": 0.0}, {"member": "Ru(cymene)(tmm)", "note": "The precursor's carbon has no sink in the model's main runs, so any that stays shuts the face, and limits the growth by assumption. A lack of deposition by the precursor alone, or a window's upper end, is therefore no sign that it's stable. Only bare C atoms and chains become graphite, so any other fragments can jam the face, and delay that by over 100 K.", "rev-vdW-DF2": 0.0, "r²SCAN+rVV10": 25.0, "optB88-vdW": 0.0}, {"member": "Ru(dmbd)(CO)3", "note": "The precursor's carbon has no sink in the model's main runs, so any that stays shuts the face, and limits the growth by assumption. A lack of deposition by the precursor alone, or a window's upper end, is therefore no sign that it's stable. In the other limit, if its carbon can also become graphite with no barrier, which may be too easy, the precursor alone first goes on depositing at 275 °C in rev-vdW-DF2. Only bare C atoms and chains become graphite, so any other fragments can jam the face, and delay that by over 100 K.", "rev-vdW-DF2": 0.0, "optB88-vdW": 0.0}, {"member": "Ru(dmpd)2", "note": "The precursor's carbon has no sink in the model's main runs, so any that stays shuts the face, and limits the growth by assumption. A lack of deposition by the precursor alone, or a window's upper end, is therefore no sign that it's stable. Only bare C atoms and chains become graphite, so any other fragments can jam the face, and delay that by over 100 K.", "rev-vdW-DF2": 0.0, "optB88-vdW": 0.0}, {"member": "Ru(hfac)2(CO)2", "note": "The precursor's carbon has no sink in the model's main runs, so any that stays shuts the face, and limits the growth by assumption. A lack of deposition by the precursor alone, or a window's upper end, is therefore no sign that it's stable. In the other limit, if its carbon can also become graphite with no barrier, which may be too easy, the precursor alone still stops up to 650 °C in rev-vdW-DF2. Other residues, or fragments that don't reach bare C, can still shut the face, so that is no sign of stability either. Such swings need the model's uniform layer, and may not be real.", "rev-vdW-DF2": 0.0, "r²SCAN+rVV10": 150.0, "optB88-vdW": 0.0}, {"member": "Ru(tmm)(CO)3", "note": "The precursor's carbon has no sink in the model's main runs, so any that stays shuts the face, and limits the growth by assumption. A lack of deposition by the precursor alone, or a window's upper end, is therefore no sign that it's stable. Only bare C atoms and chains become graphite, so any other fragments can jam the face, and delay that by over 100 K. ", "rev-vdW-DF2": 0.0, "r²SCAN+rVV10": 100.0, "optB88-vdW": 0.0}, {"member": "Ru3(CO)12", "note": "The precursor's carbon has no sink in the model's main runs, so any that stays shuts the face, and limits the growth by assumption. A lack of deposition by the precursor alone, or a window's upper end, is therefore no sign that it's stable. In the other limit, if its carbon can also become graphite with no barrier, which may be too easy, the precursor alone first goes on depositing at 100 °C in rev-vdW-DF2. Only bare C atoms and chains become graphite, so any other fragments can jam the face, and delay that by over 100 K.", "rev-vdW-DF2": 0.0, "r²SCAN+rVV10": 0.0, "optB88-vdW": 0.0}, {"member": "RuCl4", "note": "With shared crowding, 0 K. RuCl3 (which is assumed to be as volatile as RuI3) leaves as fast as its vapour pressure in the model allows at 400 to 575 °C in rev-vdW-DF2; 350 to 600 °C in r²SCAN+rVV10; 425 to 625 °C in optB88-vdW. That rate is an upper bound, and the pressure can be several powers of ten off, so any etching, onset or end of growth there is unsure. Each functional takes free RuCl4 at its own lowest spin, with 0 unpaired electrons in rev-vdW-DF2, but 4 in r²SCAN+rVV10. On the face they all began from rev-vdW-DF2's spin, so one that favours another may bind it too weakly, by up to several tenths of an eV.", "optB88-vdW": 100.0}, {"member": "RuCp2", "note": "The precursor's carbon has no sink in the model's main runs, so any that stays shuts the face, and limits the growth by assumption. A lack of deposition by the precursor alone, or a window's upper end, is therefore no sign that it's stable. In the other limit, if its carbon can also become graphite with no barrier, which may be too easy, the precursor alone first goes on depositing at 375 °C in rev-vdW-DF2. Only bare C atoms and chains become graphite, so any other fragments can jam the face, and delay that by over 100 K. At 350 °C in rev-vdW-DF2; 350 to 375 °C in optB88-vdW the cycles don't settle, but swing, and their mean is given. Such swings need the model's uniform layer, and may not be real.", "rev-vdW-DF2": 0.0, "r²SCAN+rVV10": 0.0, "optB88-vdW": 0.0}, {"member": "RuF5", "note": "That rate is an upper bound, and the pressure can be several powers of ten off, so any etching, onset or end of growth there is unsure. "}, {"member": "RuH2(PF3)4", "rev-vdW-DF2": 0.0, "r²SCAN+rVV10": 0.0, "optB88-vdW": 0.0}, {"member": "RuO4", "note": "At 275 °C rev-vdW-DF2 favours solid RuO2 after RuO4, by 0.18 eV an atom. The model keeps such atoms on top, for another dose to remove, so a real film may be less pure, or that solid. RuO3 leaves as fast as its vapour pressure in the model allows at 425 to 650 °C in rev-vdW-DF2; 625 to 650 °C in r²SCAN+rVV10; 450 to 650 °C in optB88-vdW. That rate is an upper bound, and the pressure can be several powers of ten off, so any etching, onset or end of growth there is unsure.", "rev-vdW-DF2": 275.0, "r²SCAN+rVV10": 325.0, "optB88-vdW": 250.0}, {"member": "RuOF4", "note": "At 375 °C rev-vdW-DF2 favours solid RuO2 after RuOF4, by 0.37 eV an atom. The model keeps such atoms on top, for another dose to remove, so a real film may be less pure, or that solid. That rate is an upper bound, and the pressure can be several powers of ten off, so any etching, onset or end of growth there is unsure. Up to 400 °C the film is etched as RuF4 (which is assumed to be as volatile as RhF4) in only some functionals (350 to 400 °C in RPBE), so that may be their error."}, {"member": "[RuCl2(CO)3]2", "note": "With shared crowding, 50 K. The precursor's carbon has no sink in the model's main runs, so any that stays shuts the face, and limits the growth by assumption. A lack of deposition by the precursor alone, or a window's upper end, is therefore no sign that it's stable. Only bare C atoms and chains become graphite, so any other fragments can jam the face, and delay that by over 100 K. RuCl3 (which is assumed to be as volatile as RuI3) leaves as fast as its vapour pressure in the model allows at 425 to 475 °C in rev-vdW-DF2; 375 to 550 °C in r²SCAN+rVV10; 425 to 525 °C in optB88-vdW. That rate is an upper bound, and the pressure can be several powers of ten off, so any etching, onset or end of growth there is unsure."}]}]}